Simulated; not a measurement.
{"series": "Thermal ALD on Ru(10-11) with O3", "what_changes": "the metal's precursor", "about": "These values are gathered from the members' own records, and the series may have further members that aren't given here. A pair of members is compared in the methods that have both. The methods disagree on it if two put it in opposite orders, each by more than any stated margin, and it's otherwise too close to tell if one is within that margin. Signs are counted likewise. A percentage is null where the mean size is within the margin. Agreement between methods doesn't show that they're right.", "quantities": [{"quantity": "the lowest temperature at which the film grows, limited or not, in K", "methods_and_checks": ["Our own mean-field simulations of thermal ALD on one face of the film, every 25 °C from 50 to 650 °C, with rate constants from plane-wave DFT: rev-vdW-DF2's structures and vibrations, and each functional's single points. Doses are 10 Pa of the precursor for 2 s and 100 Pa of each co-reactant for 10 s. optB88-vdW is close kin to rev-vdW-DF2, and RPBE has no dispersion, which can give a molecule a false barrier to landing. The model has only the film's own surface and buries free carbon only where a quantity says so, so it can miss the decomposition that ends a real window. It assumes that by-products never return, so that an uphill cycle can run, that a dose of Si or B limits itself, and that just one layer of a compound film can react in a cycle, and mixes freely. It also assumes that H and a co-reactant's own species don't crowd the precursor's, though in DFT's layers they do. Many windows rest on that, so a note gives rev-vdW-DF2's value with shared crowding where it differs. Each cycle has its own list of steps, whose choice can change a carbon-bearing precursor's growth hundreds of times, and decide whether there is any. A full layer can jam, since a step's products need their whole size in it, which can give a false lack of growth. Growth can be very sensitive to those sizes: making one residue 7% smaller cut one cycle's a hundredfold, and giving fragments that differ only in H their own sizes, in place of one, moved some onsets by over 200 K, in several functionals alike. Growth counts as the film's where it's near its composition, the precursor doesn't go on depositing with its residues, and no one foreign solid stays favoured, with over one atom a nm² of its foreign elements on the face, through all the doses (in unlimited growth, the precursor's) of the last cycle, or of most of the last ones where they swing. One usually is after some dose, so a real film may be impure. Growth doesn't count as self-limited where a longer dose of the precursor, or of a co-reactant with Al or Zn, was found to raise the deposit steeply, to several layers. All four functionals put every checked deposition from a halide, a carbonyl or RuO4 too far uphill, by about half of its enthalpy's mean size, so a lack of growth, or etching, may be false even where they agree. This model missed our pass mark against published processes (70% of each outcome right, and temperatures within 50 K, better than guessing their median and 75% in order). So did an earlier version, whose cases guided its changes. It ran at its own doses, on flat faces, and is fitted to no case, but wasn't built blind to any. Growth counted, self-limited or not, at any temperature that the paper tried, unless one foreign solid stayed favoured. The figures are rev-vdW-DF2's. Its new cases are too few for a pass. Of 6 processes that grew the metal, it grew it in 3, but all of those are just old cases with one more dose. In 6 that grew an oxide or a nitride, it grew no metal, but nothing else either. For 7 precursors, its temperatures of decomposition were a mean 219 K from the published ones (42% of the absolute temperature; +162 K with its sign), or 120 K (23%; +40 K) if their carbon can become graphite, against 85 K for guessing their median. Many of the published ones are only upper bounds, and one is disputed. On the old cases, which are no test of the changes, it grew the metal in 19 of the 24 that did (RPBE in 4, and rev-vdW-DF2 in 2 if every adsorbate crowds every other), and wrongly in 3 of the 11 that didn't. It was off by 78 K (16%; +58 K) in 18 lowest reported temperatures of growth, against 47 K for guessing, and by 267 K (50%; +255 K) in 8 of decomposition, or 126 K (24%; +37 K) with graphite, against 86 K. Temperatures outside 50 to 650 °C count as those ends, and without graphite 9 of the 15 precursors didn't decompose below 650 °C. Most of the processes that grew the metal burn the ligands of Ru, Rh or Ir, and none confirms the model's growth from a chloride, or of a silicide or an aluminide. The model also missed our pass mark on published processes for Co, Cu, Ni, Pt, W and four nitrides, with no silicide or aluminide among them. They were listed beforehand, but the model was then changed after runs on closely related cycles, and a few weren't calculated. In rev-vdW-DF2 it grew the metal in 13 of 15 that did (7 if every adsorbate crowds every other, and 4 in RPBE), though two of those were only a Cu precursor's own decomposition. The count stayed at 13 until more of nitrogen's steps were added, which made it 14, but that came after these results had been seen, so the gain is no test. It grew the metal in just 2 of 12 more that had been set aside as poorer tests. It grew a conducting nitride in 2 of 10 that did, and only from 450 °C. Of 28 that gave an oxide, another nitride or nothing, it wrongly grew the conductor in 11 (4 with that crowding), and nothing in 14. With O₂ or O₃ as the only co-reactant, all 12 processes of Co, Cu, Ni and W really gave oxides, but it gave the metal in 7. It was off by a mean 122 K (23% of the absolute temperature; +89 K with its sign) in 11 lowest reported temperatures of growth, most of all on the nitrides, against 79 K for guessing their median. In 11 temperatures of decomposition, many only bounds and none on Cu or Ni, it was off by 264 K (51%; +264 K), or 135 K (26%; +84 K) with graphite, against 66 K. Those figures count as 650 °C the 2 that didn't grow below that, and the 7 that didn't decompose (1 with graphite)."], "members": [{"member": "Ru(C2H5)Cp(CO)2", "note": "With shared crowding, none. How much of it would form wasn't calculated. At 300 °C rev-vdW-DF2 favours solid C after Ru(C2H5)Cp(CO)2, by 0.72 eV an atom; and RuO2 after O3, by 0.71 eV an atom. The model keeps such atoms on top, for another dose to remove, so a real film may be less pure, or that solid. The precursor's carbon has no sink in the model's main runs, so any that stays shuts the face, and limits the growth by assumption. A lack of deposition by the precursor alone, or a window's upper end, is therefore no sign that it's stable. In the other limit, if its carbon can also become graphite with no barrier, which may be too easy, the precursor alone first goes on depositing at 325 °C in rev-vdW-DF2. Only bare C atoms and chains become graphite, so any other fragments can jam the face, and delay that by over 100 K. RuO3 leaves as fast as its vapour pressure in the model allows at 650 °C in r²SCAN+rVV10. That rate is an upper bound, and the pressure can be several powers of ten off, so any etching, onset or end of growth there is unsure. Near or below the simulated amounts of O*, DFT's layers rebuild the face or react, so their saturation is unsure, and a real face may go on reacting.", "r²SCAN+rVV10": 498.0}, {"member": "Ru(C6H6)(chd)", "note": "None up to 923 K in RPBE. With shared crowding, none. The cycles already deposit from 548 K in rev-vdW-DF2 (solid RuO2) and 548 K in optB88-vdW (solid RuO2), and only the favouring of that solid keeps this from counting. How much of it would form wasn't calculated. At 350 °C rev-vdW-DF2 favours solid C after Ru(C6H6)(chd), by 0.48 eV an atom; and RuO2 after O3, by 0.66 eV an atom. The model keeps such atoms on top, for another dose to remove, so a real film may be less pure, or that solid. The precursor's carbon has no sink in the model's main runs, so any that stays shuts the face, and limits the growth by assumption. A lack of deposition by the precursor alone, or a window's upper end, is therefore no sign that it's stable. In the other limit, if its carbon can also become graphite with no barrier, which may be too easy, the precursor alone first goes on depositing at 325 °C in rev-vdW-DF2. Only bare C atoms and chains become graphite, so any other fragments can jam the face, and delay that by over 100 K. RuO3 leaves as fast as its vapour pressure in the model allows at 650 °C in r²SCAN+rVV10. That rate is an upper bound, and the pressure can be several powers of ten off, so any etching, onset or end of growth there is unsure. Up to 400 °C the film is etched as RuO4 in only some functionals (325 to 400 °C in RPBE), so that may be their error. Near or below the simulated amounts of O*, DFT's layers rebuild the face or react, so their saturation is unsure, and a real face may go on reacting."}, {"member": "Ru(CH2CHCHCH2)(PhEt)", "note": "With shared crowding, none. At 300 °C rev-vdW-DF2 favours solid C after Ru(CH2CHCHCH2)(PhEt), by 0.68 eV an atom; and RuO2 after O3, by 0.71 eV an atom. The model keeps such atoms on top, for another dose to remove, so a real film may be less pure, or that solid. As the precursor lands, a ligand already lets go of much of its hold on the metal, so its binding includes that, and its first barriers aren't those of the whole molecule. Whether a search finds such a form is partly chance, and can make similar precursors' binding differ by over 2 eV. The precursor's carbon has no sink in the model's main runs, so any that stays shuts the face, and limits the growth by assumption. A lack of deposition by the precursor alone, or a window's upper end, is therefore no sign that it's stable. In the other limit, if its carbon can also become graphite with no barrier, which may be too easy, the precursor alone first goes on depositing at 400 °C in rev-vdW-DF2. Only bare C atoms and chains become graphite, so any other fragments can jam the face, and delay that by over 100 K. RuO3 leaves as fast as its vapour pressure in the model allows at 650 °C in r²SCAN+rVV10. That rate is an upper bound, and the pressure can be several powers of ten off, so any etching, onset or end of growth there is unsure. Near or below the simulated amounts of O*, DFT's layers rebuild the face or react, so their saturation is unsure, and a real face may go on reacting."}, {"member": "Ru(EtCp)(dmpd)", "note": "None up to 923 K in RPBE. With shared crowding, none. At 300 °C rev-vdW-DF2 favours solid C after Ru(EtCp)(dmpd), by 0.43 eV an atom; and RuO2 after O3, by 0.71 eV an atom. The model keeps such atoms on top, for another dose to remove, so a real film may be less pure, or that solid. The precursor's carbon has no sink in the model's main runs, so any that stays shuts the face, and limits the growth by assumption. A lack of deposition by the precursor alone, or a window's upper end, is therefore no sign that it's stable. In the other limit, if its carbon can also become graphite with no barrier, which may be too easy, the precursor alone first goes on depositing at 300 °C in rev-vdW-DF2. Only bare C atoms and chains become graphite, so any other fragments can jam the face, and delay that by over 100 K. RuO3 leaves as fast as its vapour pressure in the model allows at 650 °C in r²SCAN+rVV10. That rate is an upper bound, and the pressure can be several powers of ten off, so any etching, onset or end of growth there is unsure. Up to 400 °C the film is etched as RuO4 in only some functionals (325 to 400 °C in RPBE), so that may be their error. Near or below the simulated amounts of O*, DFT's layers rebuild the face or react, so their saturation is unsure, and a real face may go on reacting.", "r²SCAN+rVV10": 498.0}, {"member": "Ru(EtCp)2", "note": "None up to 923 K in RPBE. With shared crowding, none. At 300 °C rev-vdW-DF2 favours solid C after Ru(EtCp)2, by 0.45 eV an atom; and RuO2 after O3, by 0.71 eV an atom. The model keeps such atoms on top, for another dose to remove, so a real film may be less pure, or that solid. The precursor's carbon has no sink in the model's main runs, so any that stays shuts the face, and limits the growth by assumption. A lack of deposition by the precursor alone, or a window's upper end, is therefore no sign that it's stable. In the other limit, if its carbon can also become graphite with no barrier, which may be too easy, the precursor alone first goes on depositing at 325 °C in rev-vdW-DF2. Only bare C atoms and chains become graphite, so any other fragments can jam the face, and delay that by over 100 K. RuO3 leaves as fast as its vapour pressure in the model allows at 650 °C in r²SCAN+rVV10. That rate is an upper bound, and the pressure can be several powers of ten off, so any etching, onset or end of growth there is unsure. Up to 400 °C the film is etched as RuO4 in only some functionals (325 to 400 °C in RPBE), so that may be their error. Near or below the simulated amounts of O*, DFT's layers rebuild the face or react, so their saturation is unsure, and a real face may go on reacting.", "r²SCAN+rVV10": 498.0}, {"member": "Ru(Me-amd)2(CO)2", "note": "None up to 923 K in RPBE. With shared crowding, none. At 325 °C rev-vdW-DF2 favours solid C after Ru(Me-amd)2(CO)2, by 0.78 eV an atom; and RuO2 after O3, by 0.69 eV an atom. The model keeps such atoms on top, for another dose to remove, so a real film may be less pure, or that solid. As the precursor lands, a ligand already lets go of much of its hold on the metal, so its binding includes that, and its first barriers aren't those of the whole molecule. Whether a search finds such a form is partly chance, and can make similar precursors' binding differ by over 2 eV. The precursor's carbon has no sink in the model's main runs, so any that stays shuts the face, and limits the growth by assumption. A lack of deposition by the precursor alone, or a window's upper end, is therefore no sign that it's stable. In the other limit, if its carbon can also become graphite with no barrier, which may be too easy, the precursor alone first goes on depositing at 125 °C in rev-vdW-DF2. Only bare C atoms and chains become graphite, so any other fragments can jam the face, and delay that by over 100 K. RuO3 leaves as fast as its vapour pressure in the model allows at 650 °C in r²SCAN+rVV10. That rate is an upper bound, and the pressure can be several powers of ten off, so any etching, onset or end of growth there is unsure. Up to 400 °C the film is etched as RuO4 in only some functionals (375 to 400 °C in RPBE), so that may be their error. Near or below the simulated amounts of O*, DFT's layers rebuild the face or react, so their saturation is unsure, and a real face may go on reacting.", "rev-vdW-DF2": 498.0, "r²SCAN+rVV10": 548.0, "optB88-vdW": 498.0}, {"member": "Ru(PhEt)(chd)", "note": "None up to 923 K in RPBE. With shared crowding, none. At 300 °C rev-vdW-DF2 favours solid C after Ru(PhEt)(chd), by 0.63 eV an atom; and RuO2 after O3, by 0.71 eV an atom. The model keeps such atoms on top, for another dose to remove, so a real film may be less pure, or that solid. At 375 °C in optB88-vdW the deposit rises in step with the precursor's dose, though the precursor alone deposits almost nothing. That run has only the shared steps, and may crowd the precursor's own O, N or Si differently, so either result may be false. The precursor's carbon has no sink in the model's main runs, so any that stays shuts the face, and limits the growth by assumption. A lack of deposition by the precursor alone, or a window's upper end, is therefore no sign that it's stable. In the other limit, if its carbon can also become graphite with no barrier, which may be too easy, the precursor alone first goes on depositing at 350 °C in rev-vdW-DF2. Only bare C atoms and chains become graphite, so any other fragments can jam the face, and delay that by over 100 K. RuO3 leaves as fast as its vapour pressure in the model allows at 650 °C in r²SCAN+rVV10. That rate is an upper bound, and the pressure can be several powers of ten off, so any etching, onset or end of growth there is unsure. Growth counts as self-limited at 425 to 500 °C in optB88-vdW, but may not be saturated, since at up to 100 K less the deposit rises steeply with a longer dose. Up to 400 °C the film is etched as RuO4 in only some functionals (325 to 400 °C in RPBE), so that may be their error. Near or below the simulated amounts of O*, DFT's layers rebuild the face or react, so their saturation is unsure, and a real face may go on reacting.", "r²SCAN+rVV10": 498.0}, {"member": "Ru(acac)2(CO)2", "note": "None up to 923 K in RPBE. With shared crowding, none. At 275 °C rev-vdW-DF2 favours solid C after Ru(acac)2(CO)2, by 0.64 eV an atom; and RuO2 after O3, by 0.73 eV an atom. The model keeps such atoms on top, for another dose to remove, so a real film may be less pure, or that solid. As the precursor lands, a ligand already lets go of much of its hold on the metal, so its binding includes that, and its first barriers aren't those of the whole molecule. Whether a search finds such a form is partly chance, and can make similar precursors' binding differ by over 2 eV. The precursor's carbon has no sink in the model's main runs, so any that stays shuts the face, and limits the growth by assumption. A lack of deposition by the precursor alone, or a window's upper end, is therefore no sign that it's stable. In the other limit, if its carbon can also become graphite with no barrier, which may be too easy, the precursor alone first goes on depositing at 150 °C in rev-vdW-DF2. Only bare C atoms and chains become graphite, so any other fragments can jam the face, and delay that by over 100 K. RuO3 leaves as fast as its vapour pressure in the model allows at 650 °C in r²SCAN+rVV10. That rate is an upper bound, and the pressure can be several powers of ten off, so any etching, onset or end of growth there is unsure. Up to 400 °C the film is etched as RuO4 in only some functionals (325 to 400 °C in RPBE), so that may be their error. Near or below the simulated amounts of O*, DFT's layers rebuild the face or react, so their saturation is unsure, and a real face may go on reacting.", "rev-vdW-DF2": 423.0, "r²SCAN+rVV10": 423.0, "optB88-vdW": 423.0}, {"member": "Ru(acac)3", "note": "With shared crowding, none. The cycles already deposit from 423 K in optB88-vdW (solid RuO2), and only the favouring of that solid keeps this from counting. How much of it would form wasn't calculated. At 300 °C rev-vdW-DF2 favours solid C after Ru(acac)3, by 0.55 eV an atom; and RuO2 after O3, by 0.71 eV an atom. The model keeps such atoms on top, for another dose to remove, so a real film may be less pure, or that solid. As the precursor lands, a ligand already lets go of much of its hold on the metal, so its binding includes that, and its first barriers aren't those of the whole molecule. Whether a search finds such a form is partly chance, and can make similar precursors' binding differ by over 2 eV. The precursor's carbon has no sink in the model's main runs, so any that stays shuts the face, and limits the growth by assumption. A lack of deposition by the precursor alone, or a window's upper end, is therefore no sign that it's stable. In the other limit, if its carbon can also become graphite with no barrier, which may be too easy, the precursor alone first goes on depositing at 175 °C in rev-vdW-DF2. Only bare C atoms and chains become graphite, so any other fragments can jam the face, and delay that by over 100 K. RuO3 leaves as fast as its vapour pressure in the model allows at 650 °C in r²SCAN+rVV10. That rate is an upper bound, and the pressure can be several powers of ten off, so any etching, onset or end of growth there is unsure. Up to 400 °C the film is etched as RuO4 in only some functionals (350 to 400 °C in RPBE), so that may be their error. Near or below the simulated amounts of O*, DFT's layers rebuild the face or react, so their saturation is unsure, and a real face may go on reacting.", "rev-vdW-DF2": 448.0, "optB88-vdW": 448.0, "RPBE": 448.0}, {"member": "Ru(chd)(CO)3", "note": "Perhaps lower in rev-vdW-DF2 and optB88-vdW. With shared crowding, none. At 75 °C rev-vdW-DF2 favours solid C after Ru(chd)(CO)3, by 0.17 eV an atom; and RuO2 after O3, by 0.89 eV an atom. The model keeps such atoms on top, for another dose to remove, so a real film may be less pure, or that solid. As the precursor lands, a ligand already lets go of much of its hold on the metal, so its binding includes that, and its first barriers aren't those of the whole molecule. Whether a search finds such a form is partly chance, and can make similar precursors' binding differ by over 2 eV. The precursor's carbon has no sink in the model's main runs, so any that stays shuts the face, and limits the growth by assumption. A lack of deposition by the precursor alone, or a window's upper end, is therefore no sign that it's stable. In the other limit, if its carbon can also become graphite with no barrier, which may be too easy, the precursor alone first goes on depositing at 75 °C in rev-vdW-DF2. Only bare C atoms and chains become graphite, so any other fragments can jam the face, and delay that by over 100 K. RuO3 leaves as fast as its vapour pressure in the model allows at 650 °C in r²SCAN+rVV10. That rate is an upper bound, and the pressure can be several powers of ten off, so any etching, onset or end of growth there is unsure. Near or below the simulated amounts of O*, DFT's layers rebuild the face or react, so their saturation is unsure, and a real face may go on reacting.", "rev-vdW-DF2": 323.0, "r²SCAN+rVV10": 373.0, "optB88-vdW": 323.0, "RPBE": 348.0}, {"member": "Ru(cymene)(chd)", "note": "None up to 923 K in RPBE. With shared crowding, none. At 325 °C rev-vdW-DF2 favours solid C after Ru(cymene)(chd), by 0.46 eV an atom; and RuO2 after O3, by 0.69 eV an atom. The model keeps such atoms on top, for another dose to remove, so a real film may be less pure, or that solid. The precursor's carbon has no sink in the model's main runs, so any that stays shuts the face, and limits the growth by assumption. A lack of deposition by the precursor alone, or a window's upper end, is therefore no sign that it's stable. In the other limit, if its carbon can also become graphite with no barrier, which may be too easy, the precursor alone first goes on depositing at 300 °C in rev-vdW-DF2. Only bare C atoms and chains become graphite, so any other fragments can jam the face, and delay that by over 100 K. RuO3 leaves as fast as its vapour pressure in the model allows at 650 °C in r²SCAN+rVV10. That rate is an upper bound, and the pressure can be several powers of ten off, so any etching, onset or end of growth there is unsure. Up to 400 °C the film is etched as RuO4 in only some functionals (325 to 400 °C in RPBE), so that may be their error. Near or below the simulated amounts of O*, DFT's layers rebuild the face or react, so their saturation is unsure, and a real face may go on reacting.", "rev-vdW-DF2": 523.0, "optB88-vdW": 523.0}, {"member": "Ru(dmbd)(CO)3", "note": "With shared crowding, none. At 300 °C rev-vdW-DF2 favours solid C after Ru(dmbd)(CO)3, by 0.75 eV an atom; and RuO2 after O3, by 0.71 eV an atom. The model keeps such atoms on top, for another dose to remove, so a real film may be less pure, or that solid. As the precursor lands, a ligand already lets go of much of its hold on the metal, so its binding includes that, and its first barriers aren't those of the whole molecule. Whether a search finds such a form is partly chance, and can make similar precursors' binding differ by over 2 eV. The precursor's carbon has no sink in the model's main runs, so any that stays shuts the face, and limits the growth by assumption. A lack of deposition by the precursor alone, or a window's upper end, is therefore no sign that it's stable. In the other limit, if its carbon can also become graphite with no barrier, which may be too easy, the precursor alone first goes on depositing at 275 °C in rev-vdW-DF2. Only bare C atoms and chains become graphite, so any other fragments can jam the face, and delay that by over 100 K. RuO3 leaves as fast as its vapour pressure in the model allows at 650 °C in r²SCAN+rVV10. That rate is an upper bound, and the pressure can be several powers of ten off, so any etching, onset or end of growth there is unsure. Near or below the simulated amounts of O*, DFT's layers rebuild the face or react, so their saturation is unsure, and a real face may go on reacting.", "rev-vdW-DF2": 348.0, "r²SCAN+rVV10": 373.0, "optB88-vdW": 373.0, "RPBE": 448.0}, {"member": "Ru(dmpd)2", "note": "None up to 923 K in RPBE. With shared crowding, none. How much of it would form wasn't calculated. At 300 °C rev-vdW-DF2 favours solid C after Ru(dmpd)2, by 0.62 eV an atom; and RuO2 after O3, by 0.71 eV an atom. The model keeps such atoms on top, for another dose to remove, so a real film may be less pure, or that solid. The precursor's carbon has no sink in the model's main runs, so any that stays shuts the face, and limits the growth by assumption. A lack of deposition by the precursor alone, or a window's upper end, is therefore no sign that it's stable. In the other limit, if its carbon can also become graphite with no barrier, which may be too easy, the precursor alone first goes on depositing at 125 °C in rev-vdW-DF2. Only bare C atoms and chains become graphite, so any other fragments can jam the face, and delay that by over 100 K. RuO3 leaves as fast as its vapour pressure in the model allows at 650 °C in r²SCAN+rVV10. That rate is an upper bound, and the pressure can be several powers of ten off, so any etching, onset or end of growth there is unsure. Up to 400 °C the film is etched as RuO4 in only some functionals (325 to 400 °C in RPBE), so that may be their error. Near or below the simulated amounts of O*, DFT's layers rebuild the face or react, so their saturation is unsure, and a real face may go on reacting.", "rev-vdW-DF2": 448.0, "r²SCAN+rVV10": 498.0, "optB88-vdW": 448.0}, {"member": "Ru(tmm)(CO)3", "note": "With shared crowding, 923 K. At 250 °C rev-vdW-DF2 favours solid C after Ru(tmm)(CO)3, by 0.78 eV an atom; and RuO2 after O3, by 0.75 eV an atom. The model keeps such atoms on top, for another dose to remove, so a real film may be less pure, or that solid. The precursor's carbon has no sink in the model's main runs, so any that stays shuts the face, and limits the growth by assumption. A lack of deposition by the precursor alone, or a window's upper end, is therefore no sign that it's stable. In the other limit, if its carbon can also become graphite with no barrier, which may be too easy, the precursor alone first goes on depositing at 275 °C in rev-vdW-DF2. Only bare C atoms and chains become graphite, so any other fragments can jam the face, and delay that by over 100 K. RuO3 leaves as fast as its vapour pressure in the model allows at 650 °C in r²SCAN+rVV10. That rate is an upper bound, and the pressure can be several powers of ten off, so any etching, onset or end of growth there is unsure. Near or below the simulated amounts of O*, DFT's layers rebuild the face or react, so their saturation is unsure, and a real face may go on reacting.", "rev-vdW-DF2": 373.0, "r²SCAN+rVV10": 423.0, "optB88-vdW": 373.0, "RPBE": 398.0}, {"member": "RuCp2", "note": "None up to 923 K in RPBE. With shared crowding, none. How much of it would form wasn't calculated. At 325 °C rev-vdW-DF2 favours solid C after RuCp2, by 0.74 eV an atom; and RuO2 after O3, by 0.69 eV an atom. The model keeps such atoms on top, for another dose to remove, so a real film may be less pure, or that solid. The precursor's carbon has no sink in the model's main runs, so any that stays shuts the face, and limits the growth by assumption. A lack of deposition by the precursor alone, or a window's upper end, is therefore no sign that it's stable. In the other limit, if its carbon can also become graphite with no barrier, which may be too easy, the precursor alone first goes on depositing at 325 °C in rev-vdW-DF2. Only bare C atoms and chains become graphite, so any other fragments can jam the face, and delay that by over 100 K. RuO3 leaves as fast as its vapour pressure in the model allows at 650 °C in r²SCAN+rVV10. That rate is an upper bound, and the pressure can be several powers of ten off, so any etching, onset or end of growth there is unsure. Up to 400 °C the film is etched as RuO4 in only some functionals (325 to 400 °C in RPBE), so that may be their error. Near or below the simulated amounts of O*, DFT's layers rebuild the face or react, so their saturation is unsure, and a real face may go on reacting.", "r²SCAN+rVV10": 498.0}]}, {"quantity": "the lowest temperature at which the precursor by itself goes on depositing its metal, or a carbide, nitride, oxide or phosphide of it, in K", "methods_and_checks": ["Our own mean-field simulations of thermal ALD on one face of the film, every 25 °C from 50 to 650 °C, with rate constants from plane-wave DFT: rev-vdW-DF2's structures and vibrations, and each functional's single points. Doses are 10 Pa of the precursor for 2 s and 100 Pa of each co-reactant for 10 s. optB88-vdW is close kin to rev-vdW-DF2, and RPBE has no dispersion, which can give a molecule a false barrier to landing. The model has only the film's own surface and buries free carbon only where a quantity says so, so it can miss the decomposition that ends a real window. It assumes that by-products never return, so that an uphill cycle can run, that a dose of Si or B limits itself, and that just one layer of a compound film can react in a cycle, and mixes freely. It also assumes that H and a co-reactant's own species don't crowd the precursor's, though in DFT's layers they do. Many windows rest on that, so a note gives rev-vdW-DF2's value with shared crowding where it differs. Each cycle has its own list of steps, whose choice can change a carbon-bearing precursor's growth hundreds of times, and decide whether there is any. A full layer can jam, since a step's products need their whole size in it, which can give a false lack of growth. Growth can be very sensitive to those sizes: making one residue 7% smaller cut one cycle's a hundredfold, and giving fragments that differ only in H their own sizes, in place of one, moved some onsets by over 200 K, in several functionals alike. Growth counts as the film's where it's near its composition, the precursor doesn't go on depositing with its residues, and no one foreign solid stays favoured, with over one atom a nm² of its foreign elements on the face, through all the doses (in unlimited growth, the precursor's) of the last cycle, or of most of the last ones where they swing. One usually is after some dose, so a real film may be impure. Growth doesn't count as self-limited where a longer dose of the precursor, or of a co-reactant with Al or Zn, was found to raise the deposit steeply, to several layers. All four functionals put every checked deposition from a halide, a carbonyl or RuO4 too far uphill, by about half of its enthalpy's mean size, so a lack of growth, or etching, may be false even where they agree. This model missed our pass mark against published processes (70% of each outcome right, and temperatures within 50 K, better than guessing their median and 75% in order). So did an earlier version, whose cases guided its changes. It ran at its own doses, on flat faces, and is fitted to no case, but wasn't built blind to any. Growth counted, self-limited or not, at any temperature that the paper tried, unless one foreign solid stayed favoured. The figures are rev-vdW-DF2's. Its new cases are too few for a pass. Of 6 processes that grew the metal, it grew it in 3, but all of those are just old cases with one more dose. In 6 that grew an oxide or a nitride, it grew no metal, but nothing else either. For 7 precursors, its temperatures of decomposition were a mean 219 K from the published ones (42% of the absolute temperature; +162 K with its sign), or 120 K (23%; +40 K) if their carbon can become graphite, against 85 K for guessing their median. Many of the published ones are only upper bounds, and one is disputed. On the old cases, which are no test of the changes, it grew the metal in 19 of the 24 that did (RPBE in 4, and rev-vdW-DF2 in 2 if every adsorbate crowds every other), and wrongly in 3 of the 11 that didn't. It was off by 78 K (16%; +58 K) in 18 lowest reported temperatures of growth, against 47 K for guessing, and by 267 K (50%; +255 K) in 8 of decomposition, or 126 K (24%; +37 K) with graphite, against 86 K. Temperatures outside 50 to 650 °C count as those ends, and without graphite 9 of the 15 precursors didn't decompose below 650 °C. Most of the processes that grew the metal burn the ligands of Ru, Rh or Ir, and none confirms the model's growth from a chloride, or of a silicide or an aluminide. The model also missed our pass mark on published processes for Co, Cu, Ni, Pt, W and four nitrides, with no silicide or aluminide among them. They were listed beforehand, but the model was then changed after runs on closely related cycles, and a few weren't calculated. In rev-vdW-DF2 it grew the metal in 13 of 15 that did (7 if every adsorbate crowds every other, and 4 in RPBE), though two of those were only a Cu precursor's own decomposition. The count stayed at 13 until more of nitrogen's steps were added, which made it 14, but that came after these results had been seen, so the gain is no test. It grew the metal in just 2 of 12 more that had been set aside as poorer tests. It grew a conducting nitride in 2 of 10 that did, and only from 450 °C. Of 28 that gave an oxide, another nitride or nothing, it wrongly grew the conductor in 11 (4 with that crowding), and nothing in 14. With O₂ or O₃ as the only co-reactant, all 12 processes of Co, Cu, Ni and W really gave oxides, but it gave the metal in 7. It was off by a mean 122 K (23% of the absolute temperature; +89 K with its sign) in 11 lowest reported temperatures of growth, most of all on the nitrides, against 79 K for guessing their median. In 11 temperatures of decomposition, many only bounds and none on Cu or Ni, it was off by 264 K (51%; +264 K), or 135 K (26%; +84 K) with graphite, against 66 K. Those figures count as 650 °C the 2 that didn't grow below that, and the 7 that didn't decompose (1 with graphite)."], "members": [{"member": "Ru(C2H5)Cp(CO)2", "note": "No temperature can be given in rev-vdW-DF2, r²SCAN+rVV10, optB88-vdW and RPBE. The precursor's carbon has no sink in the model's main runs, so any that stays shuts the face, and limits the growth by assumption. A lack of deposition by the precursor alone, or a window's upper end, is therefore no sign that it's stable. In the other limit, if its carbon can also become graphite with no barrier, which may be too easy, the precursor alone first goes on depositing at 325 °C in rev-vdW-DF2. Only bare C atoms and chains become graphite, so any other fragments can jam the face, and delay that by over 100 K. Near or below the simulated amounts of O*, DFT's layers rebuild the face or react, so their saturation is unsure, and a real face may go on reacting."}, {"member": "Ru(C6H6)(chd)", "note": "No temperature can be given in rev-vdW-DF2, optB88-vdW and RPBE. The precursor's carbon has no sink in the model's main runs, so any that stays shuts the face, and limits the growth by assumption. A lack of deposition by the precursor alone, or a window's upper end, is therefore no sign that it's stable. In the other limit, if its carbon can also become graphite with no barrier, which may be too easy, the precursor alone first goes on depositing at 325 °C in rev-vdW-DF2. Only bare C atoms and chains become graphite, so any other fragments can jam the face, and delay that by over 100 K.", "r²SCAN+rVV10": 348.0}, {"member": "Ru(CH2CHCHCH2)(PhEt)", "note": "No temperature can be given in rev-vdW-DF2, r²SCAN+rVV10, optB88-vdW and RPBE. As the precursor lands, a ligand already lets go of much of its hold on the metal, so its binding includes that, and its first barriers aren't those of the whole molecule. Whether a search finds such a form is partly chance, and can make similar precursors' binding differ by over 2 eV. The precursor's carbon has no sink in the model's main runs, so any that stays shuts the face, and limits the growth by assumption. A lack of deposition by the precursor alone, or a window's upper end, is therefore no sign that it's stable. In the other limit, if its carbon can also become graphite with no barrier, which may be too easy, the precursor alone first goes on depositing at 400 °C in rev-vdW-DF2. Only bare C atoms and chains become graphite, so any other fragments can jam the face, and delay that by over 100 K."}, {"member": "Ru(EtCp)(dmpd)", "note": "No temperature can be given in rev-vdW-DF2, r²SCAN+rVV10, optB88-vdW and RPBE. The precursor's carbon has no sink in the model's main runs, so any that stays shuts the face, and limits the growth by assumption. A lack of deposition by the precursor alone, or a window's upper end, is therefore no sign that it's stable. In the other limit, if its carbon can also become graphite with no barrier, which may be too easy, the precursor alone first goes on depositing at 300 °C in rev-vdW-DF2. Only bare C atoms and chains become graphite, so any other fragments can jam the face, and delay that by over 100 K."}, {"member": "Ru(EtCp)2", "note": "No temperature can be given in rev-vdW-DF2, r²SCAN+rVV10, optB88-vdW and RPBE. The precursor's carbon has no sink in the model's main runs, so any that stays shuts the face, and limits the growth by assumption. A lack of deposition by the precursor alone, or a window's upper end, is therefore no sign that it's stable. In the other limit, if its carbon can also become graphite with no barrier, which may be too easy, the precursor alone first goes on depositing at 325 °C in rev-vdW-DF2. Only bare C atoms and chains become graphite, so any other fragments can jam the face, and delay that by over 100 K."}, {"member": "Ru(Me-amd)2(CO)2", "note": "No temperature can be given in rev-vdW-DF2, r²SCAN+rVV10, optB88-vdW and RPBE. As the precursor lands, a ligand already lets go of much of its hold on the metal, so its binding includes that, and its first barriers aren't those of the whole molecule. Whether a search finds such a form is partly chance, and can make similar precursors' binding differ by over 2 eV. The precursor's carbon has no sink in the model's main runs, so any that stays shuts the face, and limits the growth by assumption. A lack of deposition by the precursor alone, or a window's upper end, is therefore no sign that it's stable. In the other limit, if its carbon can also become graphite with no barrier, which may be too easy, the precursor alone first goes on depositing at 125 °C in rev-vdW-DF2. Only bare C atoms and chains become graphite, so any other fragments can jam the face, and delay that by over 100 K. Near or below the simulated amounts of O*, DFT's layers rebuild the face or react, so their saturation is unsure, and a real face may go on reacting."}, {"member": "Ru(PhEt)(chd)", "note": "No temperature can be given in rev-vdW-DF2, r²SCAN+rVV10, optB88-vdW and RPBE. At 375 °C in optB88-vdW the deposit rises in step with the precursor's dose, though the precursor alone deposits almost nothing. That run has only the shared steps, and may crowd the precursor's own O, N or Si differently, so either result may be false. The precursor's carbon has no sink in the model's main runs, so any that stays shuts the face, and limits the growth by assumption. A lack of deposition by the precursor alone, or a window's upper end, is therefore no sign that it's stable. In the other limit, if its carbon can also become graphite with no barrier, which may be too easy, the precursor alone first goes on depositing at 350 °C in rev-vdW-DF2. Only bare C atoms and chains become graphite, so any other fragments can jam the face, and delay that by over 100 K."}, {"member": "Ru(acac)2(CO)2", "note": "No temperature can be given in rev-vdW-DF2, r²SCAN+rVV10, optB88-vdW and RPBE. As the precursor lands, a ligand already lets go of much of its hold on the metal, so its binding includes that, and its first barriers aren't those of the whole molecule. Whether a search finds such a form is partly chance, and can make similar precursors' binding differ by over 2 eV. The precursor's carbon has no sink in the model's main runs, so any that stays shuts the face, and limits the growth by assumption. A lack of deposition by the precursor alone, or a window's upper end, is therefore no sign that it's stable. In the other limit, if its carbon can also become graphite with no barrier, which may be too easy, the precursor alone first goes on depositing at 150 °C in rev-vdW-DF2. Only bare C atoms and chains become graphite, so any other fragments can jam the face, and delay that by over 100 K. Near or below the simulated amounts of O*, DFT's layers rebuild the face or react, so their saturation is unsure, and a real face may go on reacting."}, {"member": "Ru(acac)3", "note": "No temperature can be given in rev-vdW-DF2, r²SCAN+rVV10, optB88-vdW and RPBE. As the precursor lands, a ligand already lets go of much of its hold on the metal, so its binding includes that, and its first barriers aren't those of the whole molecule. Whether a search finds such a form is partly chance, and can make similar precursors' binding differ by over 2 eV. The precursor's carbon has no sink in the model's main runs, so any that stays shuts the face, and limits the growth by assumption. A lack of deposition by the precursor alone, or a window's upper end, is therefore no sign that it's stable. In the other limit, if its carbon can also become graphite with no barrier, which may be too easy, the precursor alone first goes on depositing at 175 °C in rev-vdW-DF2. Only bare C atoms and chains become graphite, so any other fragments can jam the face, and delay that by over 100 K. Near or below the simulated amounts of O*, DFT's layers rebuild the face or react, so their saturation is unsure, and a real face may go on reacting."}, {"member": "Ru(chd)(CO)3", "note": "Perhaps lower in RPBE. As the precursor lands, a ligand already lets go of much of its hold on the metal, so its binding includes that, and its first barriers aren't those of the whole molecule. Whether a search finds such a form is partly chance, and can make similar precursors' binding differ by over 2 eV. The precursor's carbon has no sink in the model's main runs, so any that stays shuts the face, and limits the growth by assumption. A lack of deposition by the precursor alone, or a window's upper end, is therefore no sign that it's stable. In the other limit, if its carbon can also become graphite with no barrier, which may be too easy, the precursor alone first goes on depositing at 75 °C in rev-vdW-DF2. Only bare C atoms and chains become graphite, so any other fragments can jam the face, and delay that by over 100 K. Near or below the simulated amounts of O*, DFT's layers rebuild the face or react, so their saturation is unsure, and a real face may go on reacting.", "rev-vdW-DF2": 348.0, "r²SCAN+rVV10": 373.0, "optB88-vdW": 348.0, "RPBE": 323.0}, {"member": "Ru(cymene)(chd)", "note": "No temperature can be given in rev-vdW-DF2, r²SCAN+rVV10, optB88-vdW and RPBE. The precursor's carbon has no sink in the model's main runs, so any that stays shuts the face, and limits the growth by assumption. A lack of deposition by the precursor alone, or a window's upper end, is therefore no sign that it's stable. In the other limit, if its carbon can also become graphite with no barrier, which may be too easy, the precursor alone first goes on depositing at 300 °C in rev-vdW-DF2. Only bare C atoms and chains become graphite, so any other fragments can jam the face, and delay that by over 100 K."}, {"member": "Ru(dmbd)(CO)3", "note": "No temperature can be given in rev-vdW-DF2, r²SCAN+rVV10, optB88-vdW and RPBE. As the precursor lands, a ligand already lets go of much of its hold on the metal, so its binding includes that, and its first barriers aren't those of the whole molecule. Whether a search finds such a form is partly chance, and can make similar precursors' binding differ by over 2 eV. The precursor's carbon has no sink in the model's main runs, so any that stays shuts the face, and limits the growth by assumption. A lack of deposition by the precursor alone, or a window's upper end, is therefore no sign that it's stable. In the other limit, if its carbon can also become graphite with no barrier, which may be too easy, the precursor alone first goes on depositing at 275 °C in rev-vdW-DF2. Only bare C atoms and chains become graphite, so any other fragments can jam the face, and delay that by over 100 K. Near or below the simulated amounts of O*, DFT's layers rebuild the face or react, so their saturation is unsure, and a real face may go on reacting."}, {"member": "Ru(dmpd)2", "note": "No temperature can be given in rev-vdW-DF2, r²SCAN+rVV10, optB88-vdW and RPBE. The precursor's carbon has no sink in the model's main runs, so any that stays shuts the face, and limits the growth by assumption. A lack of deposition by the precursor alone, or a window's upper end, is therefore no sign that it's stable. In the other limit, if its carbon can also become graphite with no barrier, which may be too easy, the precursor alone first goes on depositing at 125 °C in rev-vdW-DF2. Only bare C atoms and chains become graphite, so any other fragments can jam the face, and delay that by over 100 K."}, {"member": "Ru(tmm)(CO)3", "note": "No temperature can be given in rev-vdW-DF2, r²SCAN+rVV10, optB88-vdW and RPBE. The precursor's carbon has no sink in the model's main runs, so any that stays shuts the face, and limits the growth by assumption. A lack of deposition by the precursor alone, or a window's upper end, is therefore no sign that it's stable. In the other limit, if its carbon can also become graphite with no barrier, which may be too easy, the precursor alone first goes on depositing at 275 °C in rev-vdW-DF2. Only bare C atoms and chains become graphite, so any other fragments can jam the face, and delay that by over 100 K. Near or below the simulated amounts of O*, DFT's layers rebuild the face or react, so their saturation is unsure, and a real face may go on reacting."}, {"member": "RuCp2", "note": "No temperature can be given in rev-vdW-DF2, r²SCAN+rVV10, optB88-vdW and RPBE. The precursor's carbon has no sink in the model's main runs, so any that stays shuts the face, and limits the growth by assumption. A lack of deposition by the precursor alone, or a window's upper end, is therefore no sign that it's stable. In the other limit, if its carbon can also become graphite with no barrier, which may be too easy, the precursor alone first goes on depositing at 325 °C in rev-vdW-DF2. Only bare C atoms and chains become graphite, so any other fragments can jam the face, and delay that by over 100 K."}]}, {"quantity": "the lowest temperature at which one dose of the precursor by itself leaves a C atom a nm² in broken ligands, in K", "methods_and_checks": ["Our own mean-field simulations of thermal ALD on one face of the film, every 25 °C from 50 to 650 °C, with rate constants from plane-wave DFT: rev-vdW-DF2's structures and vibrations, and each functional's single points. Doses are 10 Pa of the precursor for 2 s and 100 Pa of each co-reactant for 10 s. optB88-vdW is close kin to rev-vdW-DF2, and RPBE has no dispersion, which can give a molecule a false barrier to landing. The model has only the film's own surface and buries free carbon only where a quantity says so, so it can miss the decomposition that ends a real window. It assumes that by-products never return, so that an uphill cycle can run, that a dose of Si or B limits itself, and that just one layer of a compound film can react in a cycle, and mixes freely. It also assumes that H and a co-reactant's own species don't crowd the precursor's, though in DFT's layers they do. Many windows rest on that, so a note gives rev-vdW-DF2's value with shared crowding where it differs. Each cycle has its own list of steps, whose choice can change a carbon-bearing precursor's growth hundreds of times, and decide whether there is any. A full layer can jam, since a step's products need their whole size in it, which can give a false lack of growth. Growth can be very sensitive to those sizes: making one residue 7% smaller cut one cycle's a hundredfold, and giving fragments that differ only in H their own sizes, in place of one, moved some onsets by over 200 K, in several functionals alike. Growth counts as the film's where it's near its composition, the precursor doesn't go on depositing with its residues, and no one foreign solid stays favoured, with over one atom a nm² of its foreign elements on the face, through all the doses (in unlimited growth, the precursor's) of the last cycle, or of most of the last ones where they swing. One usually is after some dose, so a real film may be impure. Growth doesn't count as self-limited where a longer dose of the precursor, or of a co-reactant with Al or Zn, was found to raise the deposit steeply, to several layers. All four functionals put every checked deposition from a halide, a carbonyl or RuO4 too far uphill, by about half of its enthalpy's mean size, so a lack of growth, or etching, may be false even where they agree. This model missed our pass mark against published processes (70% of each outcome right, and temperatures within 50 K, better than guessing their median and 75% in order). So did an earlier version, whose cases guided its changes. It ran at its own doses, on flat faces, and is fitted to no case, but wasn't built blind to any. Growth counted, self-limited or not, at any temperature that the paper tried, unless one foreign solid stayed favoured. The figures are rev-vdW-DF2's. Its new cases are too few for a pass. Of 6 processes that grew the metal, it grew it in 3, but all of those are just old cases with one more dose. In 6 that grew an oxide or a nitride, it grew no metal, but nothing else either. For 7 precursors, its temperatures of decomposition were a mean 219 K from the published ones (42% of the absolute temperature; +162 K with its sign), or 120 K (23%; +40 K) if their carbon can become graphite, against 85 K for guessing their median. Many of the published ones are only upper bounds, and one is disputed. On the old cases, which are no test of the changes, it grew the metal in 19 of the 24 that did (RPBE in 4, and rev-vdW-DF2 in 2 if every adsorbate crowds every other), and wrongly in 3 of the 11 that didn't. It was off by 78 K (16%; +58 K) in 18 lowest reported temperatures of growth, against 47 K for guessing, and by 267 K (50%; +255 K) in 8 of decomposition, or 126 K (24%; +37 K) with graphite, against 86 K. Temperatures outside 50 to 650 °C count as those ends, and without graphite 9 of the 15 precursors didn't decompose below 650 °C. Most of the processes that grew the metal burn the ligands of Ru, Rh or Ir, and none confirms the model's growth from a chloride, or of a silicide or an aluminide. The model also missed our pass mark on published processes for Co, Cu, Ni, Pt, W and four nitrides, with no silicide or aluminide among them. They were listed beforehand, but the model was then changed after runs on closely related cycles, and a few weren't calculated. In rev-vdW-DF2 it grew the metal in 13 of 15 that did (7 if every adsorbate crowds every other, and 4 in RPBE), though two of those were only a Cu precursor's own decomposition. The count stayed at 13 until more of nitrogen's steps were added, which made it 14, but that came after these results had been seen, so the gain is no test. It grew the metal in just 2 of 12 more that had been set aside as poorer tests. It grew a conducting nitride in 2 of 10 that did, and only from 450 °C. Of 28 that gave an oxide, another nitride or nothing, it wrongly grew the conductor in 11 (4 with that crowding), and nothing in 14. With O₂ or O₃ as the only co-reactant, all 12 processes of Co, Cu, Ni and W really gave oxides, but it gave the metal in 7. It was off by a mean 122 K (23% of the absolute temperature; +89 K with its sign) in 11 lowest reported temperatures of growth, most of all on the nitrides, against 79 K for guessing their median. In 11 temperatures of decomposition, many only bounds and none on Cu or Ni, it was off by 264 K (51%; +264 K), or 135 K (26%; +84 K) with graphite, against 66 K. Those figures count as 650 °C the 2 that didn't grow below that, and the 7 that didn't decompose (1 with graphite)."], "members": [{"member": "Ru(C2H5)Cp(CO)2", "note": "Perhaps lower in rev-vdW-DF2, r²SCAN+rVV10, optB88-vdW and RPBE. The precursor's carbon has no sink in the model's main runs, so any that stays shuts the face, and limits the growth by assumption. A lack of deposition by the precursor alone, or a window's upper end, is therefore no sign that it's stable. In the other limit, if its carbon can also become graphite with no barrier, which may be too easy, the precursor alone first goes on depositing at 325 °C in rev-vdW-DF2. Only bare C atoms and chains become graphite, so any other fragments can jam the face, and delay that by over 100 K. Near or below the simulated amounts of O*, DFT's layers rebuild the face or react, so their saturation is unsure, and a real face may go on reacting.", "rev-vdW-DF2": 323.0, "r²SCAN+rVV10": 323.0, "optB88-vdW": 323.0, "RPBE": 323.0}, {"member": "Ru(C6H6)(chd)", "note": "None up to 923 K in RPBE. Perhaps lower in rev-vdW-DF2, r²SCAN+rVV10 and optB88-vdW. The precursor's carbon has no sink in the model's main runs, so any that stays shuts the face, and limits the growth by assumption. A lack of deposition by the precursor alone, or a window's upper end, is therefore no sign that it's stable. In the other limit, if its carbon can also become graphite with no barrier, which may be too easy, the precursor alone first goes on depositing at 325 °C in rev-vdW-DF2. Only bare C atoms and chains become graphite, so any other fragments can jam the face, and delay that by over 100 K.", "rev-vdW-DF2": 323.0, "r²SCAN+rVV10": 323.0, "optB88-vdW": 323.0}, {"member": "Ru(CH2CHCHCH2)(PhEt)", "note": "Perhaps lower in rev-vdW-DF2, r²SCAN+rVV10, optB88-vdW and RPBE. As the precursor lands, a ligand already lets go of much of its hold on the metal, so its binding includes that, and its first barriers aren't those of the whole molecule. Whether a search finds such a form is partly chance, and can make similar precursors' binding differ by over 2 eV. The precursor's carbon has no sink in the model's main runs, so any that stays shuts the face, and limits the growth by assumption. A lack of deposition by the precursor alone, or a window's upper end, is therefore no sign that it's stable. In the other limit, if its carbon can also become graphite with no barrier, which may be too easy, the precursor alone first goes on depositing at 400 °C in rev-vdW-DF2. Only bare C atoms and chains become graphite, so any other fragments can jam the face, and delay that by over 100 K.", "rev-vdW-DF2": 323.0, "r²SCAN+rVV10": 323.0, "optB88-vdW": 323.0, "RPBE": 323.0}, {"member": "Ru(EtCp)(dmpd)", "note": "None up to 923 K in RPBE. Perhaps lower in rev-vdW-DF2, r²SCAN+rVV10 and optB88-vdW. The precursor's carbon has no sink in the model's main runs, so any that stays shuts the face, and limits the growth by assumption. A lack of deposition by the precursor alone, or a window's upper end, is therefore no sign that it's stable. In the other limit, if its carbon can also become graphite with no barrier, which may be too easy, the precursor alone first goes on depositing at 300 °C in rev-vdW-DF2. Only bare C atoms and chains become graphite, so any other fragments can jam the face, and delay that by over 100 K.", "rev-vdW-DF2": 323.0, "r²SCAN+rVV10": 323.0, "optB88-vdW": 323.0}, {"member": "Ru(EtCp)2", "note": "None up to 923 K in RPBE. Perhaps lower in rev-vdW-DF2, r²SCAN+rVV10 and optB88-vdW. The precursor's carbon has no sink in the model's main runs, so any that stays shuts the face, and limits the growth by assumption. A lack of deposition by the precursor alone, or a window's upper end, is therefore no sign that it's stable. In the other limit, if its carbon can also become graphite with no barrier, which may be too easy, the precursor alone first goes on depositing at 325 °C in rev-vdW-DF2. Only bare C atoms and chains become graphite, so any other fragments can jam the face, and delay that by over 100 K.", "rev-vdW-DF2": 323.0, "r²SCAN+rVV10": 323.0, "optB88-vdW": 323.0}, {"member": "Ru(Me-amd)2(CO)2", "note": "Perhaps lower in rev-vdW-DF2, r²SCAN+rVV10, optB88-vdW and RPBE. As the precursor lands, a ligand already lets go of much of its hold on the metal, so its binding includes that, and its first barriers aren't those of the whole molecule. Whether a search finds such a form is partly chance, and can make similar precursors' binding differ by over 2 eV. The precursor's carbon has no sink in the model's main runs, so any that stays shuts the face, and limits the growth by assumption. A lack of deposition by the precursor alone, or a window's upper end, is therefore no sign that it's stable. In the other limit, if its carbon can also become graphite with no barrier, which may be too easy, the precursor alone first goes on depositing at 125 °C in rev-vdW-DF2. Only bare C atoms and chains become graphite, so any other fragments can jam the face, and delay that by over 100 K. Near or below the simulated amounts of O*, DFT's layers rebuild the face or react, so their saturation is unsure, and a real face may go on reacting.", "rev-vdW-DF2": 323.0, "r²SCAN+rVV10": 323.0, "optB88-vdW": 323.0, "RPBE": 323.0}, {"member": "Ru(PhEt)(chd)", "note": "None up to 923 K in RPBE. Perhaps lower in rev-vdW-DF2, r²SCAN+rVV10 and optB88-vdW. At 375 °C in optB88-vdW the deposit rises in step with the precursor's dose, though the precursor alone deposits almost nothing. That run has only the shared steps, and may crowd the precursor's own O, N or Si differently, so either result may be false. The precursor's carbon has no sink in the model's main runs, so any that stays shuts the face, and limits the growth by assumption. A lack of deposition by the precursor alone, or a window's upper end, is therefore no sign that it's stable. In the other limit, if its carbon can also become graphite with no barrier, which may be too easy, the precursor alone first goes on depositing at 350 °C in rev-vdW-DF2. Only bare C atoms and chains become graphite, so any other fragments can jam the face, and delay that by over 100 K.", "rev-vdW-DF2": 323.0, "r²SCAN+rVV10": 323.0, "optB88-vdW": 323.0}, {"member": "Ru(acac)2(CO)2", "note": "Perhaps lower in rev-vdW-DF2, r²SCAN+rVV10, optB88-vdW and RPBE. As the precursor lands, a ligand already lets go of much of its hold on the metal, so its binding includes that, and its first barriers aren't those of the whole molecule. Whether a search finds such a form is partly chance, and can make similar precursors' binding differ by over 2 eV. The precursor's carbon has no sink in the model's main runs, so any that stays shuts the face, and limits the growth by assumption. A lack of deposition by the precursor alone, or a window's upper end, is therefore no sign that it's stable. In the other limit, if its carbon can also become graphite with no barrier, which may be too easy, the precursor alone first goes on depositing at 150 °C in rev-vdW-DF2. Only bare C atoms and chains become graphite, so any other fragments can jam the face, and delay that by over 100 K. Near or below the simulated amounts of O*, DFT's layers rebuild the face or react, so their saturation is unsure, and a real face may go on reacting.", "rev-vdW-DF2": 323.0, "r²SCAN+rVV10": 323.0, "optB88-vdW": 323.0, "RPBE": 323.0}, {"member": "Ru(acac)3", "note": "Perhaps lower in rev-vdW-DF2, r²SCAN+rVV10, optB88-vdW and RPBE. As the precursor lands, a ligand already lets go of much of its hold on the metal, so its binding includes that, and its first barriers aren't those of the whole molecule. Whether a search finds such a form is partly chance, and can make similar precursors' binding differ by over 2 eV. The precursor's carbon has no sink in the model's main runs, so any that stays shuts the face, and limits the growth by assumption. A lack of deposition by the precursor alone, or a window's upper end, is therefore no sign that it's stable. In the other limit, if its carbon can also become graphite with no barrier, which may be too easy, the precursor alone first goes on depositing at 175 °C in rev-vdW-DF2. Only bare C atoms and chains become graphite, so any other fragments can jam the face, and delay that by over 100 K. Near or below the simulated amounts of O*, DFT's layers rebuild the face or react, so their saturation is unsure, and a real face may go on reacting.", "rev-vdW-DF2": 323.0, "r²SCAN+rVV10": 323.0, "optB88-vdW": 323.0, "RPBE": 323.0}, {"member": "Ru(chd)(CO)3", "note": "As the precursor lands, a ligand already lets go of much of its hold on the metal, so its binding includes that, and its first barriers aren't those of the whole molecule. Whether a search finds such a form is partly chance, and can make similar precursors' binding differ by over 2 eV. The precursor's carbon has no sink in the model's main runs, so any that stays shuts the face, and limits the growth by assumption. A lack of deposition by the precursor alone, or a window's upper end, is therefore no sign that it's stable. In the other limit, if its carbon can also become graphite with no barrier, which may be too easy, the precursor alone first goes on depositing at 75 °C in rev-vdW-DF2. Only bare C atoms and chains become graphite, so any other fragments can jam the face, and delay that by over 100 K. Near or below the simulated amounts of O*, DFT's layers rebuild the face or react, so their saturation is unsure, and a real face may go on reacting.", "r²SCAN+rVV10": 623.0, "optB88-vdW": 623.0, "RPBE": 548.0}, {"member": "Ru(cymene)(chd)", "note": "None up to 923 K in RPBE. Perhaps lower in rev-vdW-DF2, r²SCAN+rVV10 and optB88-vdW. The precursor's carbon has no sink in the model's main runs, so any that stays shuts the face, and limits the growth by assumption. A lack of deposition by the precursor alone, or a window's upper end, is therefore no sign that it's stable. In the other limit, if its carbon can also become graphite with no barrier, which may be too easy, the precursor alone first goes on depositing at 300 °C in rev-vdW-DF2. Only bare C atoms and chains become graphite, so any other fragments can jam the face, and delay that by over 100 K.", "rev-vdW-DF2": 323.0, "r²SCAN+rVV10": 323.0, "optB88-vdW": 323.0}, {"member": "Ru(dmbd)(CO)3", "note": "Perhaps lower in rev-vdW-DF2, r²SCAN+rVV10, optB88-vdW and RPBE. As the precursor lands, a ligand already lets go of much of its hold on the metal, so its binding includes that, and its first barriers aren't those of the whole molecule. Whether a search finds such a form is partly chance, and can make similar precursors' binding differ by over 2 eV. The precursor's carbon has no sink in the model's main runs, so any that stays shuts the face, and limits the growth by assumption. A lack of deposition by the precursor alone, or a window's upper end, is therefore no sign that it's stable. In the other limit, if its carbon can also become graphite with no barrier, which may be too easy, the precursor alone first goes on depositing at 275 °C in rev-vdW-DF2. Only bare C atoms and chains become graphite, so any other fragments can jam the face, and delay that by over 100 K. Near or below the simulated amounts of O*, DFT's layers rebuild the face or react, so their saturation is unsure, and a real face may go on reacting.", "rev-vdW-DF2": 323.0, "r²SCAN+rVV10": 323.0, "optB88-vdW": 323.0, "RPBE": 323.0}, {"member": "Ru(dmpd)2", "note": "None up to 923 K in RPBE. Perhaps lower in rev-vdW-DF2, r²SCAN+rVV10 and optB88-vdW. The precursor's carbon has no sink in the model's main runs, so any that stays shuts the face, and limits the growth by assumption. A lack of deposition by the precursor alone, or a window's upper end, is therefore no sign that it's stable. In the other limit, if its carbon can also become graphite with no barrier, which may be too easy, the precursor alone first goes on depositing at 125 °C in rev-vdW-DF2. Only bare C atoms and chains become graphite, so any other fragments can jam the face, and delay that by over 100 K.", "rev-vdW-DF2": 323.0, "r²SCAN+rVV10": 323.0, "optB88-vdW": 323.0}, {"member": "Ru(tmm)(CO)3", "note": "Perhaps lower in rev-vdW-DF2, r²SCAN+rVV10, optB88-vdW and RPBE. The precursor's carbon has no sink in the model's main runs, so any that stays shuts the face, and limits the growth by assumption. A lack of deposition by the precursor alone, or a window's upper end, is therefore no sign that it's stable. In the other limit, if its carbon can also become graphite with no barrier, which may be too easy, the precursor alone first goes on depositing at 275 °C in rev-vdW-DF2. Only bare C atoms and chains become graphite, so any other fragments can jam the face, and delay that by over 100 K. Near or below the simulated amounts of O*, DFT's layers rebuild the face or react, so their saturation is unsure, and a real face may go on reacting.", "rev-vdW-DF2": 323.0, "r²SCAN+rVV10": 323.0, "optB88-vdW": 323.0, "RPBE": 323.0}, {"member": "RuCp2", "note": "None up to 923 K in RPBE. Perhaps lower in rev-vdW-DF2, r²SCAN+rVV10 and optB88-vdW. The precursor's carbon has no sink in the model's main runs, so any that stays shuts the face, and limits the growth by assumption. A lack of deposition by the precursor alone, or a window's upper end, is therefore no sign that it's stable. In the other limit, if its carbon can also become graphite with no barrier, which may be too easy, the precursor alone first goes on depositing at 325 °C in rev-vdW-DF2. Only bare C atoms and chains become graphite, so any other fragments can jam the face, and delay that by over 100 K.", "rev-vdW-DF2": 323.0, "r²SCAN+rVV10": 323.0, "optB88-vdW": 323.0}]}, {"quantity": "the lowest temperature at which the precursor by itself goes on depositing if its carbon can also become graphite with no barrier, in K", "methods_and_checks": ["Our own mean-field simulations of thermal ALD on one face of the film, every 25 °C from 50 to 650 °C, with rate constants from plane-wave DFT: rev-vdW-DF2's structures and vibrations, and each functional's single points. Doses are 10 Pa of the precursor for 2 s and 100 Pa of each co-reactant for 10 s. optB88-vdW is close kin to rev-vdW-DF2, and RPBE has no dispersion, which can give a molecule a false barrier to landing. The model has only the film's own surface and buries free carbon only where a quantity says so, so it can miss the decomposition that ends a real window. It assumes that by-products never return, so that an uphill cycle can run, that a dose of Si or B limits itself, and that just one layer of a compound film can react in a cycle, and mixes freely. It also assumes that H and a co-reactant's own species don't crowd the precursor's, though in DFT's layers they do. Many windows rest on that, so a note gives rev-vdW-DF2's value with shared crowding where it differs. Each cycle has its own list of steps, whose choice can change a carbon-bearing precursor's growth hundreds of times, and decide whether there is any. A full layer can jam, since a step's products need their whole size in it, which can give a false lack of growth. Growth can be very sensitive to those sizes: making one residue 7% smaller cut one cycle's a hundredfold, and giving fragments that differ only in H their own sizes, in place of one, moved some onsets by over 200 K, in several functionals alike. Growth counts as the film's where it's near its composition, the precursor doesn't go on depositing with its residues, and no one foreign solid stays favoured, with over one atom a nm² of its foreign elements on the face, through all the doses (in unlimited growth, the precursor's) of the last cycle, or of most of the last ones where they swing. One usually is after some dose, so a real film may be impure. Growth doesn't count as self-limited where a longer dose of the precursor, or of a co-reactant with Al or Zn, was found to raise the deposit steeply, to several layers. All four functionals put every checked deposition from a halide, a carbonyl or RuO4 too far uphill, by about half of its enthalpy's mean size, so a lack of growth, or etching, may be false even where they agree. This model missed our pass mark against published processes (70% of each outcome right, and temperatures within 50 K, better than guessing their median and 75% in order). So did an earlier version, whose cases guided its changes. It ran at its own doses, on flat faces, and is fitted to no case, but wasn't built blind to any. Growth counted, self-limited or not, at any temperature that the paper tried, unless one foreign solid stayed favoured. The figures are rev-vdW-DF2's. Its new cases are too few for a pass. Of 6 processes that grew the metal, it grew it in 3, but all of those are just old cases with one more dose. In 6 that grew an oxide or a nitride, it grew no metal, but nothing else either. For 7 precursors, its temperatures of decomposition were a mean 219 K from the published ones (42% of the absolute temperature; +162 K with its sign), or 120 K (23%; +40 K) if their carbon can become graphite, against 85 K for guessing their median. Many of the published ones are only upper bounds, and one is disputed. On the old cases, which are no test of the changes, it grew the metal in 19 of the 24 that did (RPBE in 4, and rev-vdW-DF2 in 2 if every adsorbate crowds every other), and wrongly in 3 of the 11 that didn't. It was off by 78 K (16%; +58 K) in 18 lowest reported temperatures of growth, against 47 K for guessing, and by 267 K (50%; +255 K) in 8 of decomposition, or 126 K (24%; +37 K) with graphite, against 86 K. Temperatures outside 50 to 650 °C count as those ends, and without graphite 9 of the 15 precursors didn't decompose below 650 °C. Most of the processes that grew the metal burn the ligands of Ru, Rh or Ir, and none confirms the model's growth from a chloride, or of a silicide or an aluminide. The model also missed our pass mark on published processes for Co, Cu, Ni, Pt, W and four nitrides, with no silicide or aluminide among them. They were listed beforehand, but the model was then changed after runs on closely related cycles, and a few weren't calculated. In rev-vdW-DF2 it grew the metal in 13 of 15 that did (7 if every adsorbate crowds every other, and 4 in RPBE), though two of those were only a Cu precursor's own decomposition. The count stayed at 13 until more of nitrogen's steps were added, which made it 14, but that came after these results had been seen, so the gain is no test. It grew the metal in just 2 of 12 more that had been set aside as poorer tests. It grew a conducting nitride in 2 of 10 that did, and only from 450 °C. Of 28 that gave an oxide, another nitride or nothing, it wrongly grew the conductor in 11 (4 with that crowding), and nothing in 14. With O₂ or O₃ as the only co-reactant, all 12 processes of Co, Cu, Ni and W really gave oxides, but it gave the metal in 7. It was off by a mean 122 K (23% of the absolute temperature; +89 K with its sign) in 11 lowest reported temperatures of growth, most of all on the nitrides, against 79 K for guessing their median. In 11 temperatures of decomposition, many only bounds and none on Cu or Ni, it was off by 264 K (51%; +264 K), or 135 K (26%; +84 K) with graphite, against 66 K. Those figures count as 650 °C the 2 that didn't grow below that, and the 7 that didn't decompose (1 with graphite)."], "members": [{"member": "Ru(C2H5)Cp(CO)2", "note": "No temperature can be given in RPBE. The precursor's carbon has no sink in the model's main runs, so any that stays shuts the face, and limits the growth by assumption. A lack of deposition by the precursor alone, or a window's upper end, is therefore no sign that it's stable. In the other limit, if its carbon can also become graphite with no barrier, which may be too easy, the precursor alone first goes on depositing at 325 °C in rev-vdW-DF2. Only bare C atoms and chains become graphite, so any other fragments can jam the face, and delay that by over 100 K. Near or below the simulated amounts of O*, DFT's layers rebuild the face or react, so their saturation is unsure, and a real face may go on reacting.", "r²SCAN+rVV10": 623.0}, {"member": "Ru(C6H6)(chd)", "note": "No temperature can be given in RPBE. The precursor's carbon has no sink in the model's main runs, so any that stays shuts the face, and limits the growth by assumption. A lack of deposition by the precursor alone, or a window's upper end, is therefore no sign that it's stable. In the other limit, if its carbon can also become graphite with no barrier, which may be too easy, the precursor alone first goes on depositing at 325 °C in rev-vdW-DF2. Only bare C atoms and chains become graphite, so any other fragments can jam the face, and delay that by over 100 K.", "r²SCAN+rVV10": 348.0}, {"member": "Ru(CH2CHCHCH2)(PhEt)", "note": "With shared crowding, 623 K. As the precursor lands, a ligand already lets go of much of its hold on the metal, so its binding includes that, and its first barriers aren't those of the whole molecule. Whether a search finds such a form is partly chance, and can make similar precursors' binding differ by over 2 eV. The precursor's carbon has no sink in the model's main runs, so any that stays shuts the face, and limits the growth by assumption. A lack of deposition by the precursor alone, or a window's upper end, is therefore no sign that it's stable. In the other limit, if its carbon can also become graphite with no barrier, which may be too easy, the precursor alone first goes on depositing at 400 °C in rev-vdW-DF2. Only bare C atoms and chains become graphite, so any other fragments can jam the face, and delay that by over 100 K.", "rev-vdW-DF2": 673.0, "r²SCAN+rVV10": 723.0, "RPBE": 498.0}, {"member": "Ru(EtCp)(dmpd)", "note": "No temperature can be given in RPBE. The precursor's carbon has no sink in the model's main runs, so any that stays shuts the face, and limits the growth by assumption. A lack of deposition by the precursor alone, or a window's upper end, is therefore no sign that it's stable. In the other limit, if its carbon can also become graphite with no barrier, which may be too easy, the precursor alone first goes on depositing at 300 °C in rev-vdW-DF2. Only bare C atoms and chains become graphite, so any other fragments can jam the face, and delay that by over 100 K.", "r²SCAN+rVV10": 623.0}, {"member": "Ru(EtCp)2", "note": "No temperature can be given in RPBE. The precursor's carbon has no sink in the model's main runs, so any that stays shuts the face, and limits the growth by assumption. A lack of deposition by the precursor alone, or a window's upper end, is therefore no sign that it's stable. In the other limit, if its carbon can also become graphite with no barrier, which may be too easy, the precursor alone first goes on depositing at 325 °C in rev-vdW-DF2. Only bare C atoms and chains become graphite, so any other fragments can jam the face, and delay that by over 100 K.", "r²SCAN+rVV10": 623.0}, {"member": "Ru(Me-amd)2(CO)2", "note": "No temperature can be given in RPBE. With shared crowding, 423 K. As the precursor lands, a ligand already lets go of much of its hold on the metal, so its binding includes that, and its first barriers aren't those of the whole molecule. Whether a search finds such a form is partly chance, and can make similar precursors' binding differ by over 2 eV. The precursor's carbon has no sink in the model's main runs, so any that stays shuts the face, and limits the growth by assumption. A lack of deposition by the precursor alone, or a window's upper end, is therefore no sign that it's stable. In the other limit, if its carbon can also become graphite with no barrier, which may be too easy, the precursor alone first goes on depositing at 125 °C in rev-vdW-DF2. Only bare C atoms and chains become graphite, so any other fragments can jam the face, and delay that by over 100 K. Near or below the simulated amounts of O*, DFT's layers rebuild the face or react, so their saturation is unsure, and a real face may go on reacting.", "rev-vdW-DF2": 398.0, "r²SCAN+rVV10": 448.0, "optB88-vdW": 398.0}, {"member": "Ru(PhEt)(chd)", "note": "No temperature can be given in RPBE. At 375 °C in optB88-vdW the deposit rises in step with the precursor's dose, though the precursor alone deposits almost nothing. That run has only the shared steps, and may crowd the precursor's own O, N or Si differently, so either result may be false. The precursor's carbon has no sink in the model's main runs, so any that stays shuts the face, and limits the growth by assumption. A lack of deposition by the precursor alone, or a window's upper end, is therefore no sign that it's stable. In the other limit, if its carbon can also become graphite with no barrier, which may be too easy, the precursor alone first goes on depositing at 350 °C in rev-vdW-DF2. Only bare C atoms and chains become graphite, so any other fragments can jam the face, and delay that by over 100 K.", "rev-vdW-DF2": 623.0, "r²SCAN+rVV10": 673.0}, {"member": "Ru(acac)2(CO)2", "note": "No temperature can be given in RPBE. With shared crowding, 398 K. As the precursor lands, a ligand already lets go of much of its hold on the metal, so its binding includes that, and its first barriers aren't those of the whole molecule. Whether a search finds such a form is partly chance, and can make similar precursors' binding differ by over 2 eV. The precursor's carbon has no sink in the model's main runs, so any that stays shuts the face, and limits the growth by assumption. A lack of deposition by the precursor alone, or a window's upper end, is therefore no sign that it's stable. In the other limit, if its carbon can also become graphite with no barrier, which may be too easy, the precursor alone first goes on depositing at 150 °C in rev-vdW-DF2. Only bare C atoms and chains become graphite, so any other fragments can jam the face, and delay that by over 100 K. Near or below the simulated amounts of O*, DFT's layers rebuild the face or react, so their saturation is unsure, and a real face may go on reacting.", "rev-vdW-DF2": 423.0, "r²SCAN+rVV10": 448.0, "optB88-vdW": 423.0}, {"member": "Ru(acac)3", "note": "No temperature can be given in RPBE. As the precursor lands, a ligand already lets go of much of its hold on the metal, so its binding includes that, and its first barriers aren't those of the whole molecule. Whether a search finds such a form is partly chance, and can make similar precursors' binding differ by over 2 eV. The precursor's carbon has no sink in the model's main runs, so any that stays shuts the face, and limits the growth by assumption. A lack of deposition by the precursor alone, or a window's upper end, is therefore no sign that it's stable. In the other limit, if its carbon can also become graphite with no barrier, which may be too easy, the precursor alone first goes on depositing at 175 °C in rev-vdW-DF2. Only bare C atoms and chains become graphite, so any other fragments can jam the face, and delay that by over 100 K. Near or below the simulated amounts of O*, DFT's layers rebuild the face or react, so their saturation is unsure, and a real face may go on reacting.", "rev-vdW-DF2": 448.0, "optB88-vdW": 448.0}, {"member": "Ru(chd)(CO)3", "note": "Perhaps lower in RPBE. As the precursor lands, a ligand already lets go of much of its hold on the metal, so its binding includes that, and its first barriers aren't those of the whole molecule. Whether a search finds such a form is partly chance, and can make similar precursors' binding differ by over 2 eV. The precursor's carbon has no sink in the model's main runs, so any that stays shuts the face, and limits the growth by assumption. A lack of deposition by the precursor alone, or a window's upper end, is therefore no sign that it's stable. In the other limit, if its carbon can also become graphite with no barrier, which may be too easy, the precursor alone first goes on depositing at 75 °C in rev-vdW-DF2. Only bare C atoms and chains become graphite, so any other fragments can jam the face, and delay that by over 100 K. Near or below the simulated amounts of O*, DFT's layers rebuild the face or react, so their saturation is unsure, and a real face may go on reacting.", "rev-vdW-DF2": 348.0, "r²SCAN+rVV10": 373.0, "optB88-vdW": 348.0, "RPBE": 323.0}, {"member": "Ru(cymene)(chd)", "note": "No temperature can be given in RPBE. The precursor's carbon has no sink in the model's main runs, so any that stays shuts the face, and limits the growth by assumption. A lack of deposition by the precursor alone, or a window's upper end, is therefore no sign that it's stable. In the other limit, if its carbon can also become graphite with no barrier, which may be too easy, the precursor alone first goes on depositing at 300 °C in rev-vdW-DF2. Only bare C atoms and chains become graphite, so any other fragments can jam the face, and delay that by over 100 K.", "r²SCAN+rVV10": 623.0}, {"member": "Ru(dmbd)(CO)3", "note": "As the precursor lands, a ligand already lets go of much of its hold on the metal, so its binding includes that, and its first barriers aren't those of the whole molecule. Whether a search finds such a form is partly chance, and can make similar precursors' binding differ by over 2 eV. The precursor's carbon has no sink in the model's main runs, so any that stays shuts the face, and limits the growth by assumption. A lack of deposition by the precursor alone, or a window's upper end, is therefore no sign that it's stable. In the other limit, if its carbon can also become graphite with no barrier, which may be too easy, the precursor alone first goes on depositing at 275 °C in rev-vdW-DF2. Only bare C atoms and chains become graphite, so any other fragments can jam the face, and delay that by over 100 K. Near or below the simulated amounts of O*, DFT's layers rebuild the face or react, so their saturation is unsure, and a real face may go on reacting.", "rev-vdW-DF2": 548.0, "r²SCAN+rVV10": 548.0}, {"member": "Ru(dmpd)2", "note": "No temperature can be given in RPBE. With shared crowding, 448 K. The precursor's carbon has no sink in the model's main runs, so any that stays shuts the face, and limits the growth by assumption. A lack of deposition by the precursor alone, or a window's upper end, is therefore no sign that it's stable. In the other limit, if its carbon can also become graphite with no barrier, which may be too easy, the precursor alone first goes on depositing at 125 °C in rev-vdW-DF2. Only bare C atoms and chains become graphite, so any other fragments can jam the face, and delay that by over 100 K.", "rev-vdW-DF2": 398.0, "r²SCAN+rVV10": 423.0, "optB88-vdW": 423.0}, {"member": "Ru(tmm)(CO)3", "note": "With shared crowding, 523 K. The precursor's carbon has no sink in the model's main runs, so any that stays shuts the face, and limits the growth by assumption. A lack of deposition by the precursor alone, or a window's upper end, is therefore no sign that it's stable. In the other limit, if its carbon can also become graphite with no barrier, which may be too easy, the precursor alone first goes on depositing at 275 °C in rev-vdW-DF2. Only bare C atoms and chains become graphite, so any other fragments can jam the face, and delay that by over 100 K. Near or below the simulated amounts of O*, DFT's layers rebuild the face or react, so their saturation is unsure, and a real face may go on reacting.", "rev-vdW-DF2": 548.0, "r²SCAN+rVV10": 548.0}, {"member": "RuCp2", "note": "No temperature can be given in RPBE. The precursor's carbon has no sink in the model's main runs, so any that stays shuts the face, and limits the growth by assumption. A lack of deposition by the precursor alone, or a window's upper end, is therefore no sign that it's stable. In the other limit, if its carbon can also become graphite with no barrier, which may be too easy, the precursor alone first goes on depositing at 325 °C in rev-vdW-DF2. Only bare C atoms and chains become graphite, so any other fragments can jam the face, and delay that by over 100 K.", "r²SCAN+rVV10": 623.0}]}, {"quantity": "the width of the film's window of self-limited growth up to 400 °C, in K (25 for each temperature in it)", "methods_and_checks": ["Our own mean-field simulations of thermal ALD on one face of the film, every 25 °C from 50 to 650 °C, with rate constants from plane-wave DFT: rev-vdW-DF2's structures and vibrations, and each functional's single points. Doses are 10 Pa of the precursor for 2 s and 100 Pa of each co-reactant for 10 s. optB88-vdW is close kin to rev-vdW-DF2, and RPBE has no dispersion, which can give a molecule a false barrier to landing. The model has only the film's own surface and buries free carbon only where a quantity says so, so it can miss the decomposition that ends a real window. It assumes that by-products never return, so that an uphill cycle can run, that a dose of Si or B limits itself, and that just one layer of a compound film can react in a cycle, and mixes freely. It also assumes that H and a co-reactant's own species don't crowd the precursor's, though in DFT's layers they do. Many windows rest on that, so a note gives rev-vdW-DF2's value with shared crowding where it differs. Each cycle has its own list of steps, whose choice can change a carbon-bearing precursor's growth hundreds of times, and decide whether there is any. A full layer can jam, since a step's products need their whole size in it, which can give a false lack of growth. Growth can be very sensitive to those sizes: making one residue 7% smaller cut one cycle's a hundredfold, and giving fragments that differ only in H their own sizes, in place of one, moved some onsets by over 200 K, in several functionals alike. Growth counts as the film's where it's near its composition, the precursor doesn't go on depositing with its residues, and no one foreign solid stays favoured, with over one atom a nm² of its foreign elements on the face, through all the doses (in unlimited growth, the precursor's) of the last cycle, or of most of the last ones where they swing. One usually is after some dose, so a real film may be impure. Growth doesn't count as self-limited where a longer dose of the precursor, or of a co-reactant with Al or Zn, was found to raise the deposit steeply, to several layers. All four functionals put every checked deposition from a halide, a carbonyl or RuO4 too far uphill, by about half of its enthalpy's mean size, so a lack of growth, or etching, may be false even where they agree. This model missed our pass mark against published processes (70% of each outcome right, and temperatures within 50 K, better than guessing their median and 75% in order). So did an earlier version, whose cases guided its changes. It ran at its own doses, on flat faces, and is fitted to no case, but wasn't built blind to any. Growth counted, self-limited or not, at any temperature that the paper tried, unless one foreign solid stayed favoured. The figures are rev-vdW-DF2's. Its new cases are too few for a pass. Of 6 processes that grew the metal, it grew it in 3, but all of those are just old cases with one more dose. In 6 that grew an oxide or a nitride, it grew no metal, but nothing else either. For 7 precursors, its temperatures of decomposition were a mean 219 K from the published ones (42% of the absolute temperature; +162 K with its sign), or 120 K (23%; +40 K) if their carbon can become graphite, against 85 K for guessing their median. Many of the published ones are only upper bounds, and one is disputed. On the old cases, which are no test of the changes, it grew the metal in 19 of the 24 that did (RPBE in 4, and rev-vdW-DF2 in 2 if every adsorbate crowds every other), and wrongly in 3 of the 11 that didn't. It was off by 78 K (16%; +58 K) in 18 lowest reported temperatures of growth, against 47 K for guessing, and by 267 K (50%; +255 K) in 8 of decomposition, or 126 K (24%; +37 K) with graphite, against 86 K. Temperatures outside 50 to 650 °C count as those ends, and without graphite 9 of the 15 precursors didn't decompose below 650 °C. Most of the processes that grew the metal burn the ligands of Ru, Rh or Ir, and none confirms the model's growth from a chloride, or of a silicide or an aluminide. The model also missed our pass mark on published processes for Co, Cu, Ni, Pt, W and four nitrides, with no silicide or aluminide among them. They were listed beforehand, but the model was then changed after runs on closely related cycles, and a few weren't calculated. In rev-vdW-DF2 it grew the metal in 13 of 15 that did (7 if every adsorbate crowds every other, and 4 in RPBE), though two of those were only a Cu precursor's own decomposition. The count stayed at 13 until more of nitrogen's steps were added, which made it 14, but that came after these results had been seen, so the gain is no test. It grew the metal in just 2 of 12 more that had been set aside as poorer tests. It grew a conducting nitride in 2 of 10 that did, and only from 450 °C. Of 28 that gave an oxide, another nitride or nothing, it wrongly grew the conductor in 11 (4 with that crowding), and nothing in 14. With O₂ or O₃ as the only co-reactant, all 12 processes of Co, Cu, Ni and W really gave oxides, but it gave the metal in 7. It was off by a mean 122 K (23% of the absolute temperature; +89 K with its sign) in 11 lowest reported temperatures of growth, most of all on the nitrides, against 79 K for guessing their median. In 11 temperatures of decomposition, many only bounds and none on Cu or Ni, it was off by 264 K (51%; +264 K), or 135 K (26%; +84 K) with graphite, against 66 K. Those figures count as 650 °C the 2 that didn't grow below that, and the 7 that didn't decompose (1 with graphite)."], "members": [{"member": "Ru(C2H5)Cp(CO)2", "note": "With shared crowding, 0 K. The precursor's own deposition leaves 125 K of rev-vdW-DF2's window if its carbon can also become graphite with no barrier. At 300 °C rev-vdW-DF2 favours solid C after Ru(C2H5)Cp(CO)2, by 0.72 eV an atom; and RuO2 after O3, by 0.71 eV an atom. The model keeps such atoms on top, for another dose to remove, so a real film may be less pure, or that solid. The precursor's carbon has no sink in the model's main runs, so any that stays shuts the face, and limits the growth by assumption. A lack of deposition by the precursor alone, or a window's upper end, is therefore no sign that it's stable. In the other limit, if its carbon can also become graphite with no barrier, which may be too easy, the precursor alone first goes on depositing at 325 °C in rev-vdW-DF2. Only bare C atoms and chains become graphite, so any other fragments can jam the face, and delay that by over 100 K. RuO3 leaves as fast as its vapour pressure in the model allows at 650 °C in r²SCAN+rVV10. That rate is an upper bound, and the pressure can be several powers of ten off, so any etching, onset or end of growth there is unsure. Near or below the simulated amounts of O*, DFT's layers rebuild the face or react, so their saturation is unsure, and a real face may go on reacting.", "r²SCAN+rVV10": 200.0}, {"member": "Ru(C6H6)(chd)", "note": "With shared crowding, 0 K. The precursor's own deposition leaves 25 K of rev-vdW-DF2's window if its carbon can also become graphite with no barrier. At 350 °C rev-vdW-DF2 favours solid C after Ru(C6H6)(chd), by 0.48 eV an atom; and RuO2 after O3, by 0.66 eV an atom. The model keeps such atoms on top, for another dose to remove, so a real film may be less pure, or that solid. The precursor's carbon has no sink in the model's main runs, so any that stays shuts the face, and limits the growth by assumption. A lack of deposition by the precursor alone, or a window's upper end, is therefore no sign that it's stable. In the other limit, if its carbon can also become graphite with no barrier, which may be too easy, the precursor alone first goes on depositing at 325 °C in rev-vdW-DF2. Only bare C atoms and chains become graphite, so any other fragments can jam the face, and delay that by over 100 K. RuO3 leaves as fast as its vapour pressure in the model allows at 650 °C in r²SCAN+rVV10. That rate is an upper bound, and the pressure can be several powers of ten off, so any etching, onset or end of growth there is unsure. Up to 400 °C the film is etched as RuO4 in only some functionals (325 to 400 °C in RPBE), so that may be their error. Near or below the simulated amounts of O*, DFT's layers rebuild the face or react, so their saturation is unsure, and a real face may go on reacting.", "rev-vdW-DF2": 125.0, "r²SCAN+rVV10": 100.0, "optB88-vdW": 100.0, "RPBE": 0.0}, {"member": "Ru(CH2CHCHCH2)(PhEt)", "note": "With shared crowding, 0 K. The precursor's own deposition leaves 200 K of rev-vdW-DF2's window if its carbon can also become graphite with no barrier. At 300 °C rev-vdW-DF2 favours solid C after Ru(CH2CHCHCH2)(PhEt), by 0.68 eV an atom; and RuO2 after O3, by 0.71 eV an atom. The model keeps such atoms on top, for another dose to remove, so a real film may be less pure, or that solid. As the precursor lands, a ligand already lets go of much of its hold on the metal, so its binding includes that, and its first barriers aren't those of the whole molecule. Whether a search finds such a form is partly chance, and can make similar precursors' binding differ by over 2 eV. The precursor's carbon has no sink in the model's main runs, so any that stays shuts the face, and limits the growth by assumption. A lack of deposition by the precursor alone, or a window's upper end, is therefore no sign that it's stable. In the other limit, if its carbon can also become graphite with no barrier, which may be too easy, the precursor alone first goes on depositing at 400 °C in rev-vdW-DF2. Only bare C atoms and chains become graphite, so any other fragments can jam the face, and delay that by over 100 K. RuO3 leaves as fast as its vapour pressure in the model allows at 650 °C in r²SCAN+rVV10. That rate is an upper bound, and the pressure can be several powers of ten off, so any etching, onset or end of growth there is unsure. Near or below the simulated amounts of O*, DFT's layers rebuild the face or react, so their saturation is unsure, and a real face may go on reacting."}, {"member": "Ru(EtCp)(dmpd)", "note": "With shared crowding, 0 K. The precursor's own deposition leaves 125 K of rev-vdW-DF2's window if its carbon can also become graphite with no barrier. At 300 °C rev-vdW-DF2 favours solid C after Ru(EtCp)(dmpd), by 0.43 eV an atom; and RuO2 after O3, by 0.71 eV an atom. The model keeps such atoms on top, for another dose to remove, so a real film may be less pure, or that solid. The precursor's carbon has no sink in the model's main runs, so any that stays shuts the face, and limits the growth by assumption. A lack of deposition by the precursor alone, or a window's upper end, is therefore no sign that it's stable. In the other limit, if its carbon can also become graphite with no barrier, which may be too easy, the precursor alone first goes on depositing at 300 °C in rev-vdW-DF2. Only bare C atoms and chains become graphite, so any other fragments can jam the face, and delay that by over 100 K. RuO3 leaves as fast as its vapour pressure in the model allows at 650 °C in r²SCAN+rVV10. That rate is an upper bound, and the pressure can be several powers of ten off, so any etching, onset or end of growth there is unsure. Up to 400 °C the film is etched as RuO4 in only some functionals (325 to 400 °C in RPBE), so that may be their error. Near or below the simulated amounts of O*, DFT's layers rebuild the face or react, so their saturation is unsure, and a real face may go on reacting.", "r²SCAN+rVV10": 200.0, "RPBE": 0.0}, {"member": "Ru(EtCp)2", "note": "With shared crowding, 0 K. The precursor's own deposition leaves 125 K of rev-vdW-DF2's window if its carbon can also become graphite with no barrier. At 300 °C rev-vdW-DF2 favours solid C after Ru(EtCp)2, by 0.45 eV an atom; and RuO2 after O3, by 0.71 eV an atom. The model keeps such atoms on top, for another dose to remove, so a real film may be less pure, or that solid. The precursor's carbon has no sink in the model's main runs, so any that stays shuts the face, and limits the growth by assumption. A lack of deposition by the precursor alone, or a window's upper end, is therefore no sign that it's stable. In the other limit, if its carbon can also become graphite with no barrier, which may be too easy, the precursor alone first goes on depositing at 325 °C in rev-vdW-DF2. Only bare C atoms and chains become graphite, so any other fragments can jam the face, and delay that by over 100 K. RuO3 leaves as fast as its vapour pressure in the model allows at 650 °C in r²SCAN+rVV10. That rate is an upper bound, and the pressure can be several powers of ten off, so any etching, onset or end of growth there is unsure. Up to 400 °C the film is etched as RuO4 in only some functionals (325 to 400 °C in RPBE), so that may be their error. Near or below the simulated amounts of O*, DFT's layers rebuild the face or react, so their saturation is unsure, and a real face may go on reacting.", "r²SCAN+rVV10": 200.0, "RPBE": 0.0}, {"member": "Ru(Me-amd)2(CO)2", "note": "With shared crowding, 0 K. The precursor's own deposition leaves 0 K of rev-vdW-DF2's window if its carbon can also become graphite with no barrier. At 325 °C rev-vdW-DF2 favours solid C after Ru(Me-amd)2(CO)2, by 0.78 eV an atom; and RuO2 after O3, by 0.69 eV an atom. The model keeps such atoms on top, for another dose to remove, so a real film may be less pure, or that solid. As the precursor lands, a ligand already lets go of much of its hold on the metal, so its binding includes that, and its first barriers aren't those of the whole molecule. Whether a search finds such a form is partly chance, and can make similar precursors' binding differ by over 2 eV. The precursor's carbon has no sink in the model's main runs, so any that stays shuts the face, and limits the growth by assumption. A lack of deposition by the precursor alone, or a window's upper end, is therefore no sign that it's stable. In the other limit, if its carbon can also become graphite with no barrier, which may be too easy, the precursor alone first goes on depositing at 125 °C in rev-vdW-DF2. Only bare C atoms and chains become graphite, so any other fragments can jam the face, and delay that by over 100 K. RuO3 leaves as fast as its vapour pressure in the model allows at 650 °C in r²SCAN+rVV10. That rate is an upper bound, and the pressure can be several powers of ten off, so any etching, onset or end of growth there is unsure. Up to 400 °C the film is etched as RuO4 in only some functionals (375 to 400 °C in RPBE), so that may be their error. Near or below the simulated amounts of O*, DFT's layers rebuild the face or react, so their saturation is unsure, and a real face may go on reacting.", "rev-vdW-DF2": 200.0, "r²SCAN+rVV10": 150.0, "optB88-vdW": 200.0, "RPBE": 0.0}, {"member": "Ru(PhEt)(chd)", "note": "With shared crowding, 0 K. The precursor's own deposition leaves 175 K of rev-vdW-DF2's window if its carbon can also become graphite with no barrier. At 300 °C rev-vdW-DF2 favours solid C after Ru(PhEt)(chd), by 0.63 eV an atom; and RuO2 after O3, by 0.71 eV an atom. The model keeps such atoms on top, for another dose to remove, so a real film may be less pure, or that solid. At 375 °C in optB88-vdW the deposit rises in step with the precursor's dose, though the precursor alone deposits almost nothing. That run has only the shared steps, and may crowd the precursor's own O, N or Si differently, so either result may be false. The precursor's carbon has no sink in the model's main runs, so any that stays shuts the face, and limits the growth by assumption. A lack of deposition by the precursor alone, or a window's upper end, is therefore no sign that it's stable. In the other limit, if its carbon can also become graphite with no barrier, which may be too easy, the precursor alone first goes on depositing at 350 °C in rev-vdW-DF2. Only bare C atoms and chains become graphite, so any other fragments can jam the face, and delay that by over 100 K. RuO3 leaves as fast as its vapour pressure in the model allows at 650 °C in r²SCAN+rVV10. That rate is an upper bound, and the pressure can be several powers of ten off, so any etching, onset or end of growth there is unsure. Growth counts as self-limited at 425 to 500 °C in optB88-vdW, but may not be saturated, since at up to 100 K less the deposit rises steeply with a longer dose. Up to 400 °C the film is etched as RuO4 in only some functionals (325 to 400 °C in RPBE), so that may be their error. Near or below the simulated amounts of O*, DFT's layers rebuild the face or react, so their saturation is unsure, and a real face may go on reacting.", "r²SCAN+rVV10": 200.0, "optB88-vdW": 175.0, "RPBE": 0.0}, {"member": "Ru(acac)2(CO)2", "note": "With shared crowding, 0 K. The precursor's own deposition leaves 0 K of rev-vdW-DF2's window if its carbon can also become graphite with no barrier. At 275 °C rev-vdW-DF2 favours solid C after Ru(acac)2(CO)2, by 0.64 eV an atom; and RuO2 after O3, by 0.73 eV an atom. The model keeps such atoms on top, for another dose to remove, so a real film may be less pure, or that solid. As the precursor lands, a ligand already lets go of much of its hold on the metal, so its binding includes that, and its first barriers aren't those of the whole molecule. Whether a search finds such a form is partly chance, and can make similar precursors' binding differ by over 2 eV. The precursor's carbon has no sink in the model's main runs, so any that stays shuts the face, and limits the growth by assumption. A lack of deposition by the precursor alone, or a window's upper end, is therefore no sign that it's stable. In the other limit, if its carbon can also become graphite with no barrier, which may be too easy, the precursor alone first goes on depositing at 150 °C in rev-vdW-DF2. Only bare C atoms and chains become graphite, so any other fragments can jam the face, and delay that by over 100 K. RuO3 leaves as fast as its vapour pressure in the model allows at 650 °C in r²SCAN+rVV10. That rate is an upper bound, and the pressure can be several powers of ten off, so any etching, onset or end of growth there is unsure. Up to 400 °C the film is etched as RuO4 in only some functionals (325 to 400 °C in RPBE), so that may be their error. Near or below the simulated amounts of O*, DFT's layers rebuild the face or react, so their saturation is unsure, and a real face may go on reacting.", "rev-vdW-DF2": 275.0, "r²SCAN+rVV10": 275.0, "optB88-vdW": 275.0, "RPBE": 0.0}, {"member": "Ru(acac)3", "note": "With shared crowding, 0 K. The precursor's own deposition leaves 0 K of rev-vdW-DF2's window if its carbon can also become graphite with no barrier. At 300 °C rev-vdW-DF2 favours solid C after Ru(acac)3, by 0.55 eV an atom; and RuO2 after O3, by 0.71 eV an atom. The model keeps such atoms on top, for another dose to remove, so a real film may be less pure, or that solid. As the precursor lands, a ligand already lets go of much of its hold on the metal, so its binding includes that, and its first barriers aren't those of the whole molecule. Whether a search finds such a form is partly chance, and can make similar precursors' binding differ by over 2 eV. The precursor's carbon has no sink in the model's main runs, so any that stays shuts the face, and limits the growth by assumption. A lack of deposition by the precursor alone, or a window's upper end, is therefore no sign that it's stable. In the other limit, if its carbon can also become graphite with no barrier, which may be too easy, the precursor alone first goes on depositing at 175 °C in rev-vdW-DF2. Only bare C atoms and chains become graphite, so any other fragments can jam the face, and delay that by over 100 K. RuO3 leaves as fast as its vapour pressure in the model allows at 650 °C in r²SCAN+rVV10. That rate is an upper bound, and the pressure can be several powers of ten off, so any etching, onset or end of growth there is unsure. Up to 400 °C the film is etched as RuO4 in only some functionals (350 to 400 °C in RPBE), so that may be their error. Near or below the simulated amounts of O*, DFT's layers rebuild the face or react, so their saturation is unsure, and a real face may go on reacting.", "rev-vdW-DF2": 250.0, "optB88-vdW": 250.0, "RPBE": 50.0}, {"member": "Ru(chd)(CO)3", "note": "With shared crowding, 0 K. At 75 °C rev-vdW-DF2 favours solid C after Ru(chd)(CO)3, by 0.17 eV an atom; and RuO2 after O3, by 0.89 eV an atom. The model keeps such atoms on top, for another dose to remove, so a real film may be less pure, or that solid. As the precursor lands, a ligand already lets go of much of its hold on the metal, so its binding includes that, and its first barriers aren't those of the whole molecule. Whether a search finds such a form is partly chance, and can make similar precursors' binding differ by over 2 eV. The precursor's carbon has no sink in the model's main runs, so any that stays shuts the face, and limits the growth by assumption. A lack of deposition by the precursor alone, or a window's upper end, is therefore no sign that it's stable. In the other limit, if its carbon can also become graphite with no barrier, which may be too easy, the precursor alone first goes on depositing at 75 °C in rev-vdW-DF2. Only bare C atoms and chains become graphite, so any other fragments can jam the face, and delay that by over 100 K. RuO3 leaves as fast as its vapour pressure in the model allows at 650 °C in r²SCAN+rVV10. That rate is an upper bound, and the pressure can be several powers of ten off, so any etching, onset or end of growth there is unsure. Near or below the simulated amounts of O*, DFT's layers rebuild the face or react, so their saturation is unsure, and a real face may go on reacting.", "rev-vdW-DF2": 50.0, "r²SCAN+rVV10": 25.0, "optB88-vdW": 50.0, "RPBE": 0.0}, {"member": "Ru(cymene)(chd)", "note": "With shared crowding, 0 K. The precursor's own deposition leaves 50 K of rev-vdW-DF2's window if its carbon can also become graphite with no barrier. At 325 °C rev-vdW-DF2 favours solid C after Ru(cymene)(chd), by 0.46 eV an atom; and RuO2 after O3, by 0.69 eV an atom. The model keeps such atoms on top, for another dose to remove, so a real film may be less pure, or that solid. The precursor's carbon has no sink in the model's main runs, so any that stays shuts the face, and limits the growth by assumption. A lack of deposition by the precursor alone, or a window's upper end, is therefore no sign that it's stable. In the other limit, if its carbon can also become graphite with no barrier, which may be too easy, the precursor alone first goes on depositing at 300 °C in rev-vdW-DF2. Only bare C atoms and chains become graphite, so any other fragments can jam the face, and delay that by over 100 K. RuO3 leaves as fast as its vapour pressure in the model allows at 650 °C in r²SCAN+rVV10. That rate is an upper bound, and the pressure can be several powers of ten off, so any etching, onset or end of growth there is unsure. Up to 400 °C the film is etched as RuO4 in only some functionals (325 to 400 °C in RPBE), so that may be their error. Near or below the simulated amounts of O*, DFT's layers rebuild the face or react, so their saturation is unsure, and a real face may go on reacting.", "rev-vdW-DF2": 175.0, "r²SCAN+rVV10": 125.0, "optB88-vdW": 175.0, "RPBE": 0.0}, {"member": "Ru(dmbd)(CO)3", "note": "With shared crowding, 0 K. The precursor's own deposition leaves 100 K of rev-vdW-DF2's window if its carbon can also become graphite with no barrier. At 300 °C rev-vdW-DF2 favours solid C after Ru(dmbd)(CO)3, by 0.75 eV an atom; and RuO2 after O3, by 0.71 eV an atom. The model keeps such atoms on top, for another dose to remove, so a real film may be less pure, or that solid. As the precursor lands, a ligand already lets go of much of its hold on the metal, so its binding includes that, and its first barriers aren't those of the whole molecule. Whether a search finds such a form is partly chance, and can make similar precursors' binding differ by over 2 eV. The precursor's carbon has no sink in the model's main runs, so any that stays shuts the face, and limits the growth by assumption. A lack of deposition by the precursor alone, or a window's upper end, is therefore no sign that it's stable. In the other limit, if its carbon can also become graphite with no barrier, which may be too easy, the precursor alone first goes on depositing at 275 °C in rev-vdW-DF2. Only bare C atoms and chains become graphite, so any other fragments can jam the face, and delay that by over 100 K. RuO3 leaves as fast as its vapour pressure in the model allows at 650 °C in r²SCAN+rVV10. That rate is an upper bound, and the pressure can be several powers of ten off, so any etching, onset or end of growth there is unsure. Near or below the simulated amounts of O*, DFT's layers rebuild the face or react, so their saturation is unsure, and a real face may go on reacting.", "rev-vdW-DF2": 250.0, "r²SCAN+rVV10": 250.0, "optB88-vdW": 200.0, "RPBE": 250.0}, {"member": "Ru(dmpd)2", "note": "With shared crowding, 0 K. The precursor's own deposition leaves 0 K of rev-vdW-DF2's window if its carbon can also become graphite with no barrier. At 300 °C rev-vdW-DF2 favours solid C after Ru(dmpd)2, by 0.62 eV an atom; and RuO2 after O3, by 0.71 eV an atom. The model keeps such atoms on top, for another dose to remove, so a real film may be less pure, or that solid. The precursor's carbon has no sink in the model's main runs, so any that stays shuts the face, and limits the growth by assumption. A lack of deposition by the precursor alone, or a window's upper end, is therefore no sign that it's stable. In the other limit, if its carbon can also become graphite with no barrier, which may be too easy, the precursor alone first goes on depositing at 125 °C in rev-vdW-DF2. Only bare C atoms and chains become graphite, so any other fragments can jam the face, and delay that by over 100 K. RuO3 leaves as fast as its vapour pressure in the model allows at 650 °C in r²SCAN+rVV10. That rate is an upper bound, and the pressure can be several powers of ten off, so any etching, onset or end of growth there is unsure. Up to 400 °C the film is etched as RuO4 in only some functionals (325 to 400 °C in RPBE), so that may be their error. Near or below the simulated amounts of O*, DFT's layers rebuild the face or react, so their saturation is unsure, and a real face may go on reacting.", "rev-vdW-DF2": 250.0, "r²SCAN+rVV10": 200.0, "optB88-vdW": 250.0, "RPBE": 0.0}, {"member": "Ru(tmm)(CO)3", "note": "With shared crowding, 0 K. The precursor's own deposition leaves 175 K of rev-vdW-DF2's window if its carbon can also become graphite with no barrier. At 250 °C rev-vdW-DF2 favours solid C after Ru(tmm)(CO)3, by 0.78 eV an atom; and RuO2 after O3, by 0.75 eV an atom. The model keeps such atoms on top, for another dose to remove, so a real film may be less pure, or that solid. The precursor's carbon has no sink in the model's main runs, so any that stays shuts the face, and limits the growth by assumption. A lack of deposition by the precursor alone, or a window's upper end, is therefore no sign that it's stable. In the other limit, if its carbon can also become graphite with no barrier, which may be too easy, the precursor alone first goes on depositing at 275 °C in rev-vdW-DF2. Only bare C atoms and chains become graphite, so any other fragments can jam the face, and delay that by over 100 K. RuO3 leaves as fast as its vapour pressure in the model allows at 650 °C in r²SCAN+rVV10. That rate is an upper bound, and the pressure can be several powers of ten off, so any etching, onset or end of growth there is unsure. Near or below the simulated amounts of O*, DFT's layers rebuild the face or react, so their saturation is unsure, and a real face may go on reacting.", "rev-vdW-DF2": 325.0, "r²SCAN+rVV10": 275.0, "optB88-vdW": 325.0, "RPBE": 300.0}, {"member": "RuCp2", "note": "With shared crowding, 0 K. The precursor's own deposition leaves 75 K of rev-vdW-DF2's window if its carbon can also become graphite with no barrier. At 325 °C rev-vdW-DF2 favours solid C after RuCp2, by 0.74 eV an atom; and RuO2 after O3, by 0.69 eV an atom. The model keeps such atoms on top, for another dose to remove, so a real film may be less pure, or that solid. The precursor's carbon has no sink in the model's main runs, so any that stays shuts the face, and limits the growth by assumption. A lack of deposition by the precursor alone, or a window's upper end, is therefore no sign that it's stable. In the other limit, if its carbon can also become graphite with no barrier, which may be too easy, the precursor alone first goes on depositing at 325 °C in rev-vdW-DF2. Only bare C atoms and chains become graphite, so any other fragments can jam the face, and delay that by over 100 K. RuO3 leaves as fast as its vapour pressure in the model allows at 650 °C in r²SCAN+rVV10. That rate is an upper bound, and the pressure can be several powers of ten off, so any etching, onset or end of growth there is unsure. Up to 400 °C the film is etched as RuO4 in only some functionals (325 to 400 °C in RPBE), so that may be their error. Near or below the simulated amounts of O*, DFT's layers rebuild the face or react, so their saturation is unsure, and a real face may go on reacting.", "rev-vdW-DF2": 175.0, "r²SCAN+rVV10": 175.0, "optB88-vdW": 150.0, "RPBE": 0.0}]}]}